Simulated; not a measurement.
{"series": "Thermal ALD on Ir(111) with N2O", "what_changes": "the metal's precursor", "about": "These values are gathered from the members' own records, and the series may have further members that aren't given here. A pair of members is compared in the methods that have both. The methods disagree on it if two put it in opposite orders, each by more than any stated margin, and it's otherwise too close to tell if one is within that margin. Signs are counted likewise. A percentage is null where the mean size is within the margin. Agreement between methods doesn't show that they're right.", "quantities": [{"quantity": "the lowest temperature at which the film grows, limited or not, in K", "methods_and_checks": ["Our own mean-field simulations of thermal ALD on one face of the film, every 25 °C from 50 to 650 °C, with rate constants from plane-wave DFT: rev-vdW-DF2's structures and vibrations, and each functional's single points. Doses are 10 Pa of the precursor for 2 s and 100 Pa of each co-reactant for 10 s. optB88-vdW is close kin to rev-vdW-DF2, and RPBE has no dispersion, which can give a molecule a false barrier to landing. The model has only the film's own surface and buries free carbon only where a quantity says so, so it can miss the decomposition that ends a real window. It assumes that by-products never return, so that an uphill cycle can run, that a dose of Si or B limits itself, and that just one layer of a compound film can react in a cycle, and mixes freely. It also assumes that H and a co-reactant's own species don't crowd the precursor's, though in DFT's layers they do. Many windows rest on that, so a note gives rev-vdW-DF2's value with shared crowding where it differs. Each cycle has its own list of steps, whose choice can change a carbon-bearing precursor's growth hundreds of times, and decide whether there is any. A full layer can jam, since a step's products need their whole size in it, which can give a false lack of growth. Growth can be very sensitive to those sizes: making one residue 7% smaller cut one cycle's a hundredfold, and giving fragments that differ only in H their own sizes, in place of one, moved some onsets by over 200 K, in several functionals alike. Growth counts as the film's where it's near its composition, the precursor doesn't go on depositing with its residues, and no one foreign solid stays favoured, with over one atom a nm² of its foreign elements on the face, through all the doses (in unlimited growth, the precursor's) of the last cycle, or of most of the last ones where they swing. One usually is after some dose, so a real film may be impure. Growth doesn't count as self-limited where a longer dose of the precursor, or of a co-reactant with Al or Zn, was found to raise the deposit steeply, to several layers. All four functionals put every checked deposition from a halide, a carbonyl or RuO4 too far uphill, by about half of its enthalpy's mean size, so a lack of growth, or etching, may be false even where they agree. This model missed our pass mark against published processes (70% of each outcome right, and temperatures within 50 K, better than guessing their median and 75% in order). So did an earlier version, whose cases guided its changes. It ran at its own doses, on flat faces, and is fitted to no case, but wasn't built blind to any. Growth counted, self-limited or not, at any temperature that the paper tried, unless one foreign solid stayed favoured. The figures are rev-vdW-DF2's. Its new cases are too few for a pass. Of 6 processes that grew the metal, it grew it in 3, but all of those are just old cases with one more dose. In 6 that grew an oxide or a nitride, it grew no metal, but nothing else either. For 7 precursors, its temperatures of decomposition were a mean 219 K from the published ones (42% of the absolute temperature; +162 K with its sign), or 120 K (23%; +40 K) if their carbon can become graphite, against 85 K for guessing their median. Many of the published ones are only upper bounds, and one is disputed. On the old cases, which are no test of the changes, it grew the metal in 19 of the 24 that did (RPBE in 4, and rev-vdW-DF2 in 2 if every adsorbate crowds every other), and wrongly in 3 of the 11 that didn't. It was off by 78 K (16%; +58 K) in 18 lowest reported temperatures of growth, against 47 K for guessing, and by 267 K (50%; +255 K) in 8 of decomposition, or 126 K (24%; +37 K) with graphite, against 86 K. Temperatures outside 50 to 650 °C count as those ends, and without graphite 9 of the 15 precursors didn't decompose below 650 °C. Most of the processes that grew the metal burn the ligands of Ru, Rh or Ir, and none confirms the model's growth from a chloride, or of a silicide or an aluminide. The model also missed our pass mark on published processes for Co, Cu, Ni, Pt, W and four nitrides, with no silicide or aluminide among them. They were listed beforehand, but the model was then changed after runs on closely related cycles, and a few weren't calculated. In rev-vdW-DF2 it grew the metal in 13 of 15 that did (7 if every adsorbate crowds every other, and 4 in RPBE), though two of those were only a Cu precursor's own decomposition. The count stayed at 13 until more of nitrogen's steps were added, which made it 14, but that came after these results had been seen, so the gain is no test. It grew the metal in just 2 of 12 more that had been set aside as poorer tests. It grew a conducting nitride in 2 of 10 that did, and only from 450 °C. Of 28 that gave an oxide, another nitride or nothing, it wrongly grew the conductor in 11 (4 with that crowding), and nothing in 14. With O₂ or O₃ as the only co-reactant, all 12 processes of Co, Cu, Ni and W really gave oxides, but it gave the metal in 7. It was off by a mean 122 K (23% of the absolute temperature; +89 K with its sign) in 11 lowest reported temperatures of growth, most of all on the nitrides, against 79 K for guessing their median. In 11 temperatures of decomposition, many only bounds and none on Cu or Ni, it was off by 264 K (51%; +264 K), or 135 K (26%; +84 K) with graphite, against 66 K. Those figures count as 650 °C the 2 that didn't grow below that, and the 7 that didn't decompose (1 with graphite)."], "members": [{"member": "Ir(C2H4)2(acac)", "note": "None up to 923 K in RPBE. With shared crowding, 623 K. The cycles already deposit from 423 K in rev-vdW-DF2 (solid C), 448 K in r²SCAN+rVV10 (solid C) and 448 K in optB88-vdW (solid C), and only the favouring of that solid keeps this from counting. How much of it would form wasn't calculated. At 300 °C rev-vdW-DF2 favours solid C after Ir(C2H4)2(acac), by 1.06 eV an atom; and IrO2 after N2O, by 0.21 eV an atom. The model keeps such atoms on top, for another dose to remove, so a real film may be less pure, or that solid. Its outcome depends on steps whose tops weren't found. The precursor's carbon has no sink in the model's main runs, so any that stays shuts the face, and limits the growth by assumption. A lack of deposition by the precursor alone, or a window's upper end, is therefore no sign that it's stable. In the other limit, if its carbon can also become graphite with no barrier, which may be too easy, the precursor alone first goes on depositing at 150 °C in rev-vdW-DF2. Only bare C atoms and chains become graphite, so any other fragments can jam the face, and delay that by over 100 K. IrO3 leaves as fast as its vapour pressure in the model allows at 325 to 400 °C in rev-vdW-DF2; 500 to 625 °C in r²SCAN+rVV10; 325 to 475 °C in optB88-vdW. That rate is an upper bound, and the pressure can be several powers of ten off, so any etching, onset or end of growth there is unsure. Up to 400 °C the film is etched as IrO3 in only some functionals (400 °C in rev-vdW-DF2; 350 to 400 °C in RPBE), so that may be their error. At 350 °C that gas's vapour pressure is about 1e-5 Pa in rev-vdW-DF2, 1e-10 Pa in r²SCAN+rVV10, 1e-6 Pa in optB88-vdW and 1e6 Pa in RPBE."}, {"member": "Ir(C2H4)2Cp", "note": "None up to 923 K in RPBE. With shared crowding, none. How much of it would form wasn't calculated. At 350 °C rev-vdW-DF2 favours solid C after Ir(C2H4)2Cp, by 0.80 eV an atom; and IrO2 after N2O, by 0.17 eV an atom. The model keeps such atoms on top, for another dose to remove, so a real film may be less pure, or that solid. The precursor's carbon has no sink in the model's main runs, so any that stays shuts the face, and limits the growth by assumption. A lack of deposition by the precursor alone, or a window's upper end, is therefore no sign that it's stable. In the other limit, if its carbon can also become graphite with no barrier, which may be too easy, the precursor alone first goes on depositing at 400 °C in rev-vdW-DF2. Only bare C atoms and chains become graphite, so any other fragments can jam the face, and delay that by over 100 K. IrO3 leaves as fast as its vapour pressure in the model allows at 350 to 400 °C in rev-vdW-DF2; 500 to 625 °C in r²SCAN+rVV10; 350 to 475 °C in optB88-vdW. That rate is an upper bound, and the pressure can be several powers of ten off, so any etching, onset or end of growth there is unsure. Up to 400 °C the film is etched as IrO3 in only some functionals (400 °C in rev-vdW-DF2; 350 to 400 °C in RPBE), so that may be their error. At 350 °C that gas's vapour pressure is about 1e-5 Pa in rev-vdW-DF2, 1e-10 Pa in r²SCAN+rVV10, 1e-6 Pa in optB88-vdW and 1e6 Pa in RPBE.", "rev-vdW-DF2": 598.0, "r²SCAN+rVV10": 623.0, "optB88-vdW": 598.0}, {"member": "Ir(CH2CHCH2)(CO)3", "note": "None up to 923 K in RPBE. With shared crowding, none. How much of it would form wasn't calculated. At 250 °C rev-vdW-DF2 favours solid C after Ir(CH2CHCH2)(CO)3, by 1.20 eV an atom; and IrO2 after N2O, by 0.14 eV an atom. The model keeps such atoms on top, for another dose to remove, so a real film may be less pure, or that solid. The precursor's carbon has no sink in the model's main runs, so any that stays shuts the face, and limits the growth by assumption. A lack of deposition by the precursor alone, or a window's upper end, is therefore no sign that it's stable. In the other limit, if its carbon can also become graphite with no barrier, which may be too easy, the precursor alone first goes on depositing at 75 °C in rev-vdW-DF2. Only bare C atoms and chains become graphite, so any other fragments can jam the face, and delay that by over 100 K. IrO3 leaves as fast as its vapour pressure in the model allows at 325 to 400 °C in rev-vdW-DF2; 500 to 625 °C in r²SCAN+rVV10; 325 to 475 °C in optB88-vdW. That rate is an upper bound, and the pressure can be several powers of ten off, so any etching, onset or end of growth there is unsure. Only thresholds tell the two apart, so it may still rise in step with the dose. At 100 °C in RPBE the cycles don't settle, but swing, and their mean is given. Such swings need the model's uniform layer, and may not be real."}, {"member": "Ir(CH2CHCH2)3", "note": "None up to 923 K in RPBE. With shared crowding, 598 K. The cycles already deposit from 398 K in rev-vdW-DF2 (solid C), 423 K in r²SCAN+rVV10 (solid C) and 423 K in optB88-vdW (solid C), and only the favouring of that solid keeps this from counting. How much of it would form wasn't calculated. At 300 °C rev-vdW-DF2 favours solid C after Ir(CH2CHCH2)3, by 1.13 eV an atom; and IrO2 after N2O, by 0.21 eV an atom. The model keeps such atoms on top, for another dose to remove, so a real film may be less pure, or that solid. As the precursor lands, a ligand already lets go of much of its hold on the metal, so its binding includes that, and its first barriers aren't those of the whole molecule. Whether a search finds such a form is partly chance, and can make similar precursors' binding differ by over 2 eV. The precursor's carbon has no sink in the model's main runs, so any that stays shuts the face, and limits the growth by assumption. A lack of deposition by the precursor alone, or a window's upper end, is therefore no sign that it's stable. In the other limit, if its carbon can also become graphite with no barrier, which may be too easy, the precursor alone first goes on depositing at 200 °C in rev-vdW-DF2. Only bare C atoms and chains become graphite, so any other fragments can jam the face, and delay that by over 100 K. IrO3 leaves as fast as its vapour pressure in the model allows at 325 to 400 °C in rev-vdW-DF2; 500 to 625 °C in r²SCAN+rVV10; 325 to 475 °C in optB88-vdW. That rate is an upper bound, and the pressure can be several powers of ten off, so any etching, onset or end of growth there is unsure. Up to 400 °C the film is etched as IrO3 in only some functionals (400 °C in rev-vdW-DF2; 350 to 400 °C in RPBE), so that may be their error. At 350 °C that gas's vapour pressure is about 1e-5 Pa in rev-vdW-DF2, 1e-10 Pa in r²SCAN+rVV10, 1e-6 Pa in optB88-vdW and 1e6 Pa in RPBE."}, {"member": "Ir(CH2CHCHCH2)Cp", "note": "None up to 923 K in RPBE. With shared crowding, none. The cycles already deposit from 548 K in optB88-vdW (solid C), and only the favouring of that solid keeps this from counting. How much of it would form wasn't calculated. At 350 °C rev-vdW-DF2 favours solid C after Ir(CH2CHCHCH2)Cp, by 1.20 eV an atom; and IrO2 after N2O, by 0.17 eV an atom. The model keeps such atoms on top, for another dose to remove, so a real film may be less pure, or that solid. The precursor's carbon has no sink in the model's main runs, so any that stays shuts the face, and limits the growth by assumption. A lack of deposition by the precursor alone, or a window's upper end, is therefore no sign that it's stable. In the other limit, if its carbon can also become graphite with no barrier, which may be too easy, the precursor alone first goes on depositing at 475 °C in rev-vdW-DF2. Only bare C atoms and chains become graphite, so any other fragments can jam the face, and delay that by over 100 K. IrO3 leaves as fast as its vapour pressure in the model allows at 325 to 400 °C in rev-vdW-DF2; 500 to 625 °C in r²SCAN+rVV10; 325 to 475 °C in optB88-vdW. That rate is an upper bound, and the pressure can be several powers of ten off, so any etching, onset or end of growth there is unsure. Up to 400 °C the film is etched as IrO3 in only some functionals (400 °C in rev-vdW-DF2; 350 to 400 °C in RPBE), so that may be their error. At 350 °C that gas's vapour pressure is about 1e-5 Pa in rev-vdW-DF2, 1e-10 Pa in r²SCAN+rVV10, 1e-6 Pa in optB88-vdW and 1e6 Pa in RPBE.", "r²SCAN+rVV10": 598.0}, {"member": "Ir(EtCp)(CO)2", "note": "None up to 923 K in optB88-vdW and RPBE. With shared crowding, none. How much of it would form wasn't calculated. At 375 °C rev-vdW-DF2 favours solid C after Ir(EtCp)(CO)2, by 1.01 eV an atom; and IrO2 after N2O, by 0.14 eV an atom. The model keeps such atoms on top, for another dose to remove, so a real film may be less pure, or that solid. At 575 °C in rev-vdW-DF2; 600 to 650 °C in r²SCAN+rVV10 the deposit rises in step with the precursor's dose, though the precursor alone deposits almost nothing. That run has only the shared steps, and may crowd the precursor's own O, N or Si differently, so either result may be false. As the precursor lands, a ligand already lets go of much of its hold on the metal, so its binding includes that, and its first barriers aren't those of the whole molecule. Whether a search finds such a form is partly chance, and can make similar precursors' binding differ by over 2 eV. The precursor's carbon has no sink in the model's main runs, so any that stays shuts the face, and limits the growth by assumption. A lack of deposition by the precursor alone, or a window's upper end, is therefore no sign that it's stable. In the other limit, if its carbon can also become graphite with no barrier, which may be too easy, the precursor alone first goes on depositing at 225 °C in rev-vdW-DF2. Only bare C atoms and chains become graphite, so any other fragments can jam the face, and delay that by over 100 K. IrO3 leaves as fast as its vapour pressure in the model allows at 350 to 400 °C in rev-vdW-DF2; 500 to 625 °C in r²SCAN+rVV10; 350 to 475 °C in optB88-vdW. That rate is an upper bound, and the pressure can be several powers of ten off, so any etching, onset or end of growth there is unsure. Growth counts as self-limited at 400 to 450 °C in rev-vdW-DF2, but may not be saturated, since at up to 100 K less the deposit rises steeply with a longer dose.", "rev-vdW-DF2": 623.0, "r²SCAN+rVV10": 623.0}, {"member": "Ir(EtCp)(chd)", "note": "None up to 923 K in RPBE. With shared crowding, none. How much of it would form wasn't calculated. At 350 °C rev-vdW-DF2 favours solid C after Ir(EtCp)(chd), by 0.67 eV an atom; and IrO2 after N2O, by 0.17 eV an atom. The model keeps such atoms on top, for another dose to remove, so a real film may be less pure, or that solid. The precursor's carbon has no sink in the model's main runs, so any that stays shuts the face, and limits the growth by assumption. A lack of deposition by the precursor alone, or a window's upper end, is therefore no sign that it's stable. In the other limit, if its carbon can also become graphite with no barrier, which may be too easy, the precursor alone first goes on depositing at 350 °C in rev-vdW-DF2. Only bare C atoms and chains become graphite, so any other fragments can jam the face, and delay that by over 100 K. IrO3 leaves as fast as its vapour pressure in the model allows at 350 to 400 °C in rev-vdW-DF2; 500 to 625 °C in r²SCAN+rVV10; 350 to 475 °C in optB88-vdW. That rate is an upper bound, and the pressure can be several powers of ten off, so any etching, onset or end of growth there is unsure. Up to 400 °C the film is etched as IrO3 in only some functionals (400 °C in rev-vdW-DF2; 350 to 400 °C in RPBE), so that may be their error. At 350 °C that gas's vapour pressure is about 1e-5 Pa in rev-vdW-DF2, 1e-10 Pa in r²SCAN+rVV10, 1e-6 Pa in optB88-vdW and 1e6 Pa in RPBE.", "rev-vdW-DF2": 598.0, "r²SCAN+rVV10": 623.0, "optB88-vdW": 598.0}, {"member": "Ir(EtCp)(cod)", "note": "None up to 923 K in RPBE. With shared crowding, none. How much of it would form wasn't calculated. At 375 °C rev-vdW-DF2 favours solid C after Ir(EtCp)(cod), by 0.68 eV an atom; and IrO2 after N2O, by 0.14 eV an atom. The model keeps such atoms on top, for another dose to remove, so a real film may be less pure, or that solid. The precursor's carbon has no sink in the model's main runs, so any that stays shuts the face, and limits the growth by assumption. A lack of deposition by the precursor alone, or a window's upper end, is therefore no sign that it's stable. In the other limit, if its carbon can also become graphite with no barrier, which may be too easy, the precursor alone first goes on depositing at 350 °C in rev-vdW-DF2. Only bare C atoms and chains become graphite, so any other fragments can jam the face, and delay that by over 100 K. IrO3 leaves as fast as its vapour pressure in the model allows at 350 to 400 °C in rev-vdW-DF2; 500 to 625 °C in r²SCAN+rVV10; 350 to 475 °C in optB88-vdW. That rate is an upper bound, and the pressure can be several powers of ten off, so any etching, onset or end of growth there is unsure. Up to 400 °C the film is etched as IrO3 in only some functionals (400 °C in rev-vdW-DF2; 400 °C in optB88-vdW; 350 to 400 °C in RPBE), so that may be their error. At 350 °C that gas's vapour pressure is about 1e-5 Pa in rev-vdW-DF2, 1e-10 Pa in r²SCAN+rVV10, 1e-6 Pa in optB88-vdW and 1e6 Pa in RPBE.", "rev-vdW-DF2": 623.0, "r²SCAN+rVV10": 623.0, "optB88-vdW": 623.0}, {"member": "Ir(Me-amd)(CO)2", "note": "With shared crowding, none. The cycles already deposit from 398 K in rev-vdW-DF2 (solid C), 423 K in r²SCAN+rVV10 (solid C), 348 K in optB88-vdW (solid C) and 448 K in RPBE (solid C), and only the favouring of that solid keeps this from counting. How much of it would form wasn't calculated. At 300 °C rev-vdW-DF2 favours solid C after Ir(Me-amd)(CO)2, by 0.98 eV an atom; and IrO2 after N2O, by 0.22 eV an atom. The model keeps such atoms on top, for another dose to remove, so a real film may be less pure, or that solid. The precursor's carbon has no sink in the model's main runs, so any that stays shuts the face, and limits the growth by assumption. A lack of deposition by the precursor alone, or a window's upper end, is therefore no sign that it's stable. In the other limit, if its carbon can also become graphite with no barrier, which may be too easy, the precursor alone first goes on depositing at 175 °C in rev-vdW-DF2. Only bare C atoms and chains become graphite, so any other fragments can jam the face, and delay that by over 100 K. IrO3 leaves as fast as its vapour pressure in the model allows at 325 to 400 °C in rev-vdW-DF2; 500 to 625 °C in r²SCAN+rVV10; 325 to 475 °C in optB88-vdW. That rate is an upper bound, and the pressure can be several powers of ten off, so any etching, onset or end of growth there is unsure. Growth counts as self-limited at 250 to 475 °C in RPBE, though it's unlimited at a lower temperature. Only thresholds tell the two apart, so it may still rise in step with the dose.", "rev-vdW-DF2": 548.0, "optB88-vdW": 548.0, "RPBE": 623.0}, {"member": "Ir(MeCp)(chd)", "note": "None up to 923 K in RPBE. With shared crowding, none. The cycles already deposit from 473 K in rev-vdW-DF2 (solid C), 548 K in r²SCAN+rVV10 (solid C) and 398 K in optB88-vdW (solid C), and only the favouring of that solid keeps this from counting. How much of it would form wasn't calculated. At 350 °C rev-vdW-DF2 favours solid C after Ir(MeCp)(chd), by 0.67 eV an atom; and IrO2 after N2O, by 0.17 eV an atom. The model keeps such atoms on top, for another dose to remove, so a real film may be less pure, or that solid. The precursor's carbon has no sink in the model's main runs, so any that stays shuts the face, and limits the growth by assumption. A lack of deposition by the precursor alone, or a window's upper end, is therefore no sign that it's stable. In the other limit, if its carbon can also become graphite with no barrier, which may be too easy, the precursor alone first goes on depositing at 425 °C in rev-vdW-DF2. Only bare C atoms and chains become graphite, so any other fragments can jam the face, and delay that by over 100 K. IrO3 leaves as fast as its vapour pressure in the model allows at 325 to 400 °C in rev-vdW-DF2; 500 to 625 °C in r²SCAN+rVV10; 325 to 475 °C in optB88-vdW. That rate is an upper bound, and the pressure can be several powers of ten off, so any etching, onset or end of growth there is unsure. Up to 400 °C the film is etched as IrO3 in only some functionals (400 °C in rev-vdW-DF2; 350 to 400 °C in RPBE), so that may be their error. At 350 °C that gas's vapour pressure is about 1e-5 Pa in rev-vdW-DF2, 1e-10 Pa in r²SCAN+rVV10, 1e-6 Pa in optB88-vdW and 1e6 Pa in RPBE.", "r²SCAN+rVV10": 598.0, "optB88-vdW": 548.0}, {"member": "Ir(MeCp)(cod)", "note": "None up to 923 K in RPBE. With shared crowding, none. How much of it would form wasn't calculated. At 350 °C rev-vdW-DF2 favours solid C after Ir(MeCp)(cod), by 0.85 eV an atom; and IrO2 after N2O, by 0.17 eV an atom. The model keeps such atoms on top, for another dose to remove, so a real film may be less pure, or that solid. The precursor's carbon has no sink in the model's main runs, so any that stays shuts the face, and limits the growth by assumption. A lack of deposition by the precursor alone, or a window's upper end, is therefore no sign that it's stable. In the other limit, if its carbon can also become graphite with no barrier, which may be too easy, the precursor alone first goes on depositing at 400 °C in rev-vdW-DF2. Only bare C atoms and chains become graphite, so any other fragments can jam the face, and delay that by over 100 K. IrO3 leaves as fast as its vapour pressure in the model allows at 350 to 400 °C in rev-vdW-DF2; 500 to 625 °C in r²SCAN+rVV10; 350 to 475 °C in optB88-vdW. That rate is an upper bound, and the pressure can be several powers of ten off, so any etching, onset or end of growth there is unsure. Up to 400 °C the film is etched as IrO3 in only some functionals (400 °C in rev-vdW-DF2; 400 °C in optB88-vdW; 350 to 400 °C in RPBE), so that may be their error. At 350 °C that gas's vapour pressure is about 1e-5 Pa in rev-vdW-DF2, 1e-10 Pa in r²SCAN+rVV10, 1e-6 Pa in optB88-vdW and 1e6 Pa in RPBE.", "rev-vdW-DF2": 598.0, "r²SCAN+rVV10": 623.0, "optB88-vdW": 598.0}, {"member": "Ir(acac)(CO)2", "note": "With shared crowding, none. The cycles already deposit from 423 K in rev-vdW-DF2 (solid C), 423 K in r²SCAN+rVV10 (solid C) and 448 K in optB88-vdW (solid C), and only the favouring of that solid keeps this from counting. How much of it would form wasn't calculated. At 275 °C rev-vdW-DF2 favours solid C after Ir(acac)(CO)2, by 1.08 eV an atom; and IrO2 after N2O, by 0.19 eV an atom. The model keeps such atoms on top, for another dose to remove, so a real film may be less pure, or that solid. The precursor's carbon has no sink in the model's main runs, so any that stays shuts the face, and limits the growth by assumption. A lack of deposition by the precursor alone, or a window's upper end, is therefore no sign that it's stable. In the other limit, if its carbon can also become graphite with no barrier, which may be too easy, the precursor alone first goes on depositing at 175 °C in rev-vdW-DF2. Only bare C atoms and chains become graphite, so any other fragments can jam the face, and delay that by over 100 K. IrO3 leaves as fast as its vapour pressure in the model allows at 325 to 400 °C in rev-vdW-DF2; 500 to 625 °C in r²SCAN+rVV10; 325 to 475 °C in optB88-vdW. That rate is an upper bound, and the pressure can be several powers of ten off, so any etching, onset or end of growth there is unsure. Up to 400 °C the film is etched as IrO3 in only some functionals (400 °C in RPBE), so that may be their error. At 400 °C that gas's vapour pressure is about 1e-4 Pa in rev-vdW-DF2, 1e-9 Pa in r²SCAN+rVV10, 1e-5 Pa in optB88-vdW and 1e7 Pa in RPBE."}, {"member": "Ir(acac)3", "note": "None up to 923 K in RPBE. With shared crowding, none. The cycles already deposit from 448 K in rev-vdW-DF2 (solid C), 448 K in r²SCAN+rVV10 (solid C) and 473 K in optB88-vdW (solid C), and only the favouring of that solid keeps this from counting. How much of it would form wasn't calculated. At 300 °C rev-vdW-DF2 favours solid C after Ir(acac)3, by 0.82 eV an atom; and IrO2 after N2O, by 0.21 eV an atom. The model keeps such atoms on top, for another dose to remove, so a real film may be less pure, or that solid. The precursor's carbon has no sink in the model's main runs, so any that stays shuts the face, and limits the growth by assumption. A lack of deposition by the precursor alone, or a window's upper end, is therefore no sign that it's stable. In the other limit, if its carbon can also become graphite with no barrier, which may be too easy, the precursor alone first goes on depositing at 225 °C in rev-vdW-DF2. Only bare C atoms and chains become graphite, so any other fragments can jam the face, and delay that by over 100 K. IrO3 leaves as fast as its vapour pressure in the model allows at 325 to 400 °C in rev-vdW-DF2; 500 to 625 °C in r²SCAN+rVV10; 325 to 475 °C in optB88-vdW. That rate is an upper bound, and the pressure can be several powers of ten off, so any etching, onset or end of growth there is unsure. Up to 400 °C the film is etched as IrO3 in only some functionals (375 to 400 °C in rev-vdW-DF2; 400 °C in optB88-vdW; 350 to 400 °C in RPBE), so that may be their error. At 350 °C that gas's vapour pressure is about 1e-5 Pa in rev-vdW-DF2, 1e-10 Pa in r²SCAN+rVV10, 1e-6 Pa in optB88-vdW and 1e6 Pa in RPBE."}, {"member": "Ir(cod)Cp", "note": "None up to 923 K in rev-vdW-DF2, optB88-vdW and RPBE. How much of it would form wasn't calculated. The precursor's carbon has no sink in the model's main runs, so any that stays shuts the face, and limits the growth by assumption. A lack of deposition by the precursor alone, or a window's upper end, is therefore no sign that it's stable. In the other limit, if its carbon can also become graphite with no barrier, which may be too easy, the precursor alone first goes on depositing at 450 °C in rev-vdW-DF2. Only bare C atoms and chains become graphite, so any other fragments can jam the face, and delay that by over 100 K. IrO3 leaves as fast as its vapour pressure in the model allows at 325 to 400 °C in rev-vdW-DF2; 500 to 625 °C in r²SCAN+rVV10; 350 to 475 °C in optB88-vdW. That rate is an upper bound, and the pressure can be several powers of ten off, so any etching, onset or end of growth there is unsure. At 400 °C in rev-vdW-DF2; 400 °C in optB88-vdW the cycles don't settle, but swing, and their mean is given. Such swings need the model's uniform layer, and may not be real. Up to 400 °C the film is etched as IrO3 in only some functionals (350 to 400 °C in rev-vdW-DF2; 375 to 400 °C in optB88-vdW; 350 to 400 °C in RPBE), so that may be their error. At 350 °C that gas's vapour pressure is about 1e-5 Pa in rev-vdW-DF2, 1e-10 Pa in r²SCAN+rVV10, 1e-6 Pa in optB88-vdW and 1e6 Pa in RPBE.", "r²SCAN+rVV10": 773.0}, {"member": "Ir(hfac)(CO)2", "note": "None up to 923 K in RPBE. With shared crowding, 648 K. How much of it would form wasn't calculated. At 325 °C rev-vdW-DF2 favours solid C after Ir(hfac)(CO)2, by 1.12 eV an atom; and IrO2 after N2O, by 0.20 eV an atom. The model keeps such atoms on top, for another dose to remove, so a real film may be less pure, or that solid. The precursor's carbon has no sink in the model's main runs, so any that stays shuts the face, and limits the growth by assumption. A lack of deposition by the precursor alone, or a window's upper end, is therefore no sign that it's stable. In the other limit, if its carbon can also become graphite with no barrier, which may be too easy, the precursor alone still stops up to 650 °C in rev-vdW-DF2. Other residues, or fragments that don't reach bare C, can still shut the face, so that is no sign of stability either. IrO3 leaves as fast as its vapour pressure in the model allows at 325 to 400 °C in rev-vdW-DF2; 500 to 625 °C in r²SCAN+rVV10; 325 to 475 °C in optB88-vdW. That rate is an upper bound, and the pressure can be several powers of ten off, so any etching, onset or end of growth there is unsure. Up to 400 °C the film is etched as IrO3 in only some functionals (350 to 400 °C in RPBE), so that may be their error. At 350 °C that gas's vapour pressure is about 1e-5 Pa in rev-vdW-DF2, 1e-10 Pa in r²SCAN+rVV10, 1e-6 Pa in optB88-vdW and 1e6 Pa in RPBE."}, {"member": "IrCl(CO)3", "note": "With shared crowding, 473 K. The precursor's carbon has no sink in the model's main runs, so any that stays shuts the face, and limits the growth by assumption. A lack of deposition by the precursor alone, or a window's upper end, is therefore no sign that it's stable. In the other limit, if its carbon can also become graphite with no barrier, which may be too easy, the precursor alone first goes on depositing at 200 °C in rev-vdW-DF2. Only bare C atoms and chains become graphite, so any other fragments can jam the face, and delay that by over 100 K. IrCl3 (which is assumed to be as volatile as IrI3) or IrO3 leaves as fast as its vapour pressure in the model allows at 325 to 475 and 525 to 600 °C in rev-vdW-DF2; 500 to 650 °C in r²SCAN+rVV10; 325 to 650 °C in optB88-vdW. That rate is an upper bound, and the pressure can be several powers of ten off, so any etching, onset or end of growth there is unsure. At 175 to 250 °C in rev-vdW-DF2; 225 to 275 °C in r²SCAN+rVV10; 175 to 225 °C in optB88-vdW the face grows under a layer of IrCl3*, whose volatility is assumed and whose size is rough, so that growth may be false.", "rev-vdW-DF2": 448.0, "optB88-vdW": 448.0, "RPBE": 473.0}, {"member": "IrCp(CO)2", "note": "With shared crowding, none. How much of it would form wasn't calculated. At 375 °C rev-vdW-DF2 favours solid C after IrCp(CO)2, by 1.12 eV an atom; and IrO2 after N2O, by 0.14 eV an atom. The model keeps such atoms on top, for another dose to remove, so a real film may be less pure, or that solid. As the precursor lands, a ligand already lets go of much of its hold on the metal, so its binding includes that, and its first barriers aren't those of the whole molecule. Whether a search finds such a form is partly chance, and can make similar precursors' binding differ by over 2 eV. The precursor's carbon has no sink in the model's main runs, so any that stays shuts the face, and limits the growth by assumption. A lack of deposition by the precursor alone, or a window's upper end, is therefore no sign that it's stable. In the other limit, if its carbon can also become graphite with no barrier, which may be too easy, the precursor alone first goes on depositing at 450 °C in rev-vdW-DF2. Only bare C atoms and chains become graphite, so any other fragments can jam the face, and delay that by over 100 K. IrO3 leaves as fast as its vapour pressure in the model allows at 350 to 400 °C in rev-vdW-DF2; 500 to 625 °C in r²SCAN+rVV10; 350 to 475 °C in optB88-vdW. That rate is an upper bound, and the pressure can be several powers of ten off, so any etching, onset or end of growth there is unsure.", "rev-vdW-DF2": 598.0, "r²SCAN+rVV10": 623.0, "optB88-vdW": 598.0, "RPBE": 673.0}, {"member": "IrH(CO)4", "note": "Perhaps lower in rev-vdW-DF2, r²SCAN+rVV10 and optB88-vdW. With shared crowding, 348 K. At 75 °C rev-vdW-DF2 favours solid IrO2 after N2O, by 0.06 eV an atom. The model keeps such atoms on top, for another dose to remove, so a real film may be less pure, or that solid. The precursor's carbon has no sink in the model's main runs, so any that stays shuts the face, and limits the growth by assumption. A lack of deposition by the precursor alone, or a window's upper end, is therefore no sign that it's stable. In the other limit, if its carbon can also become graphite with no barrier, which may be too easy, the precursor alone first goes on depositing at 75 °C in rev-vdW-DF2. Only bare C atoms and chains become graphite, so any other fragments can jam the face, and delay that by over 100 K. IrO3 leaves as fast as its vapour pressure in the model allows at 325 to 400 °C in rev-vdW-DF2; 500 to 625 °C in r²SCAN+rVV10; 325 to 475 °C in optB88-vdW. That rate is an upper bound, and the pressure can be several powers of ten off, so any etching, onset or end of growth there is unsure.", "RPBE": 348.0}, {"member": "IrH(PF3)4", "note": "None up to 923 K in RPBE. Perhaps lower in rev-vdW-DF2, r²SCAN+rVV10 and optB88-vdW. With shared crowding, none. At 200 °C rev-vdW-DF2 favours solid IrO2 after N2O, by 0.18 eV an atom. The model keeps such atoms on top, for another dose to remove, so a real film may be less pure, or that solid. IrO3 leaves as fast as its vapour pressure in the model allows at 325 to 400 °C in rev-vdW-DF2; 500 to 625 °C in r²SCAN+rVV10; 325 to 475 °C in optB88-vdW. That rate is an upper bound, and the pressure can be several powers of ten off, so any etching, onset or end of growth there is unsure. Up to 400 °C the film is etched as IrO3 in only some functionals (400 °C in rev-vdW-DF2; 350 to 400 °C in RPBE), so that may be their error. At 350 °C that gas's vapour pressure is about 1e-5 Pa in rev-vdW-DF2, 1e-10 Pa in r²SCAN+rVV10, 1e-6 Pa in optB88-vdW and 1e6 Pa in RPBE."}]}, {"quantity": "the lowest temperature at which the precursor by itself goes on depositing its metal, or a carbide, nitride, oxide or phosphide of it, in K", "methods_and_checks": ["Our own mean-field simulations of thermal ALD on one face of the film, every 25 °C from 50 to 650 °C, with rate constants from plane-wave DFT: rev-vdW-DF2's structures and vibrations, and each functional's single points. Doses are 10 Pa of the precursor for 2 s and 100 Pa of each co-reactant for 10 s. optB88-vdW is close kin to rev-vdW-DF2, and RPBE has no dispersion, which can give a molecule a false barrier to landing. The model has only the film's own surface and buries free carbon only where a quantity says so, so it can miss the decomposition that ends a real window. It assumes that by-products never return, so that an uphill cycle can run, that a dose of Si or B limits itself, and that just one layer of a compound film can react in a cycle, and mixes freely. It also assumes that H and a co-reactant's own species don't crowd the precursor's, though in DFT's layers they do. Many windows rest on that, so a note gives rev-vdW-DF2's value with shared crowding where it differs. Each cycle has its own list of steps, whose choice can change a carbon-bearing precursor's growth hundreds of times, and decide whether there is any. A full layer can jam, since a step's products need their whole size in it, which can give a false lack of growth. Growth can be very sensitive to those sizes: making one residue 7% smaller cut one cycle's a hundredfold, and giving fragments that differ only in H their own sizes, in place of one, moved some onsets by over 200 K, in several functionals alike. Growth counts as the film's where it's near its composition, the precursor doesn't go on depositing with its residues, and no one foreign solid stays favoured, with over one atom a nm² of its foreign elements on the face, through all the doses (in unlimited growth, the precursor's) of the last cycle, or of most of the last ones where they swing. One usually is after some dose, so a real film may be impure. Growth doesn't count as self-limited where a longer dose of the precursor, or of a co-reactant with Al or Zn, was found to raise the deposit steeply, to several layers. All four functionals put every checked deposition from a halide, a carbonyl or RuO4 too far uphill, by about half of its enthalpy's mean size, so a lack of growth, or etching, may be false even where they agree. This model missed our pass mark against published processes (70% of each outcome right, and temperatures within 50 K, better than guessing their median and 75% in order). So did an earlier version, whose cases guided its changes. It ran at its own doses, on flat faces, and is fitted to no case, but wasn't built blind to any. Growth counted, self-limited or not, at any temperature that the paper tried, unless one foreign solid stayed favoured. The figures are rev-vdW-DF2's. Its new cases are too few for a pass. Of 6 processes that grew the metal, it grew it in 3, but all of those are just old cases with one more dose. In 6 that grew an oxide or a nitride, it grew no metal, but nothing else either. For 7 precursors, its temperatures of decomposition were a mean 219 K from the published ones (42% of the absolute temperature; +162 K with its sign), or 120 K (23%; +40 K) if their carbon can become graphite, against 85 K for guessing their median. Many of the published ones are only upper bounds, and one is disputed. On the old cases, which are no test of the changes, it grew the metal in 19 of the 24 that did (RPBE in 4, and rev-vdW-DF2 in 2 if every adsorbate crowds every other), and wrongly in 3 of the 11 that didn't. It was off by 78 K (16%; +58 K) in 18 lowest reported temperatures of growth, against 47 K for guessing, and by 267 K (50%; +255 K) in 8 of decomposition, or 126 K (24%; +37 K) with graphite, against 86 K. Temperatures outside 50 to 650 °C count as those ends, and without graphite 9 of the 15 precursors didn't decompose below 650 °C. Most of the processes that grew the metal burn the ligands of Ru, Rh or Ir, and none confirms the model's growth from a chloride, or of a silicide or an aluminide. The model also missed our pass mark on published processes for Co, Cu, Ni, Pt, W and four nitrides, with no silicide or aluminide among them. They were listed beforehand, but the model was then changed after runs on closely related cycles, and a few weren't calculated. In rev-vdW-DF2 it grew the metal in 13 of 15 that did (7 if every adsorbate crowds every other, and 4 in RPBE), though two of those were only a Cu precursor's own decomposition. The count stayed at 13 until more of nitrogen's steps were added, which made it 14, but that came after these results had been seen, so the gain is no test. It grew the metal in just 2 of 12 more that had been set aside as poorer tests. It grew a conducting nitride in 2 of 10 that did, and only from 450 °C. Of 28 that gave an oxide, another nitride or nothing, it wrongly grew the conductor in 11 (4 with that crowding), and nothing in 14. With O₂ or O₃ as the only co-reactant, all 12 processes of Co, Cu, Ni and W really gave oxides, but it gave the metal in 7. It was off by a mean 122 K (23% of the absolute temperature; +89 K with its sign) in 11 lowest reported temperatures of growth, most of all on the nitrides, against 79 K for guessing their median. In 11 temperatures of decomposition, many only bounds and none on Cu or Ni, it was off by 264 K (51%; +264 K), or 135 K (26%; +84 K) with graphite, against 66 K. Those figures count as 650 °C the 2 that didn't grow below that, and the 7 that didn't decompose (1 with graphite)."], "members": [{"member": "Ir(C2H4)2(acac)", "note": "No temperature can be given in RPBE. Its outcome depends on steps whose tops weren't found. The precursor's carbon has no sink in the model's main runs, so any that stays shuts the face, and limits the growth by assumption. A lack of deposition by the precursor alone, or a window's upper end, is therefore no sign that it's stable. In the other limit, if its carbon can also become graphite with no barrier, which may be too easy, the precursor alone first goes on depositing at 150 °C in rev-vdW-DF2. Only bare C atoms and chains become graphite, so any other fragments can jam the face, and delay that by over 100 K.", "rev-vdW-DF2": 623.0, "r²SCAN+rVV10": 648.0, "optB88-vdW": 598.0}, {"member": "Ir(C2H4)2Cp", "note": "No temperature can be given in rev-vdW-DF2, r²SCAN+rVV10, optB88-vdW and RPBE. The precursor's carbon has no sink in the model's main runs, so any that stays shuts the face, and limits the growth by assumption. A lack of deposition by the precursor alone, or a window's upper end, is therefore no sign that it's stable. In the other limit, if its carbon can also become graphite with no barrier, which may be too easy, the precursor alone first goes on depositing at 400 °C in rev-vdW-DF2. Only bare C atoms and chains become graphite, so any other fragments can jam the face, and delay that by over 100 K."}, {"member": "Ir(CH2CHCH2)(CO)3", "note": "With shared crowding, 373 K. The precursor's carbon has no sink in the model's main runs, so any that stays shuts the face, and limits the growth by assumption. A lack of deposition by the precursor alone, or a window's upper end, is therefore no sign that it's stable. In the other limit, if its carbon can also become graphite with no barrier, which may be too easy, the precursor alone first goes on depositing at 75 °C in rev-vdW-DF2. Only bare C atoms and chains become graphite, so any other fragments can jam the face, and delay that by over 100 K.", "rev-vdW-DF2": 348.0, "r²SCAN+rVV10": 373.0, "optB88-vdW": 348.0, "RPBE": 473.0}, {"member": "Ir(CH2CHCH2)3", "note": "No temperature can be given in RPBE. With shared crowding, 623 K. As the precursor lands, a ligand already lets go of much of its hold on the metal, so its binding includes that, and its first barriers aren't those of the whole molecule. Whether a search finds such a form is partly chance, and can make similar precursors' binding differ by over 2 eV. The precursor's carbon has no sink in the model's main runs, so any that stays shuts the face, and limits the growth by assumption. A lack of deposition by the precursor alone, or a window's upper end, is therefore no sign that it's stable. In the other limit, if its carbon can also become graphite with no barrier, which may be too easy, the precursor alone first goes on depositing at 200 °C in rev-vdW-DF2. Only bare C atoms and chains become graphite, so any other fragments can jam the face, and delay that by over 100 K.", "rev-vdW-DF2": 673.0, "optB88-vdW": 648.0}, {"member": "Ir(CH2CHCHCH2)Cp", "note": "No temperature can be given in RPBE. With shared crowding, 773 K. The precursor's carbon has no sink in the model's main runs, so any that stays shuts the face, and limits the growth by assumption. A lack of deposition by the precursor alone, or a window's upper end, is therefore no sign that it's stable. In the other limit, if its carbon can also become graphite with no barrier, which may be too easy, the precursor alone first goes on depositing at 475 °C in rev-vdW-DF2. Only bare C atoms and chains become graphite, so any other fragments can jam the face, and delay that by over 100 K.", "rev-vdW-DF2": 848.0, "r²SCAN+rVV10": 873.0, "optB88-vdW": 848.0}, {"member": "Ir(EtCp)(CO)2", "note": "No temperature can be given in r²SCAN+rVV10. With shared crowding, 373 K. At 575 °C in rev-vdW-DF2; 600 to 650 °C in r²SCAN+rVV10 the deposit rises in step with the precursor's dose, though the precursor alone deposits almost nothing. That run has only the shared steps, and may crowd the precursor's own O, N or Si differently, so either result may be false. As the precursor lands, a ligand already lets go of much of its hold on the metal, so its binding includes that, and its first barriers aren't those of the whole molecule. Whether a search finds such a form is partly chance, and can make similar precursors' binding differ by over 2 eV. The precursor's carbon has no sink in the model's main runs, so any that stays shuts the face, and limits the growth by assumption. A lack of deposition by the precursor alone, or a window's upper end, is therefore no sign that it's stable. In the other limit, if its carbon can also become graphite with no barrier, which may be too easy, the precursor alone first goes on depositing at 225 °C in rev-vdW-DF2. Only bare C atoms and chains become graphite, so any other fragments can jam the face, and delay that by over 100 K.", "optB88-vdW": 473.0, "RPBE": 598.0}, {"member": "Ir(EtCp)(chd)", "note": "No temperature can be given in rev-vdW-DF2, r²SCAN+rVV10, optB88-vdW and RPBE. The precursor's carbon has no sink in the model's main runs, so any that stays shuts the face, and limits the growth by assumption. A lack of deposition by the precursor alone, or a window's upper end, is therefore no sign that it's stable. In the other limit, if its carbon can also become graphite with no barrier, which may be too easy, the precursor alone first goes on depositing at 350 °C in rev-vdW-DF2. Only bare C atoms and chains become graphite, so any other fragments can jam the face, and delay that by over 100 K."}, {"member": "Ir(EtCp)(cod)", "note": "No temperature can be given in rev-vdW-DF2, r²SCAN+rVV10, optB88-vdW and RPBE. The precursor's carbon has no sink in the model's main runs, so any that stays shuts the face, and limits the growth by assumption. A lack of deposition by the precursor alone, or a window's upper end, is therefore no sign that it's stable. In the other limit, if its carbon can also become graphite with no barrier, which may be too easy, the precursor alone first goes on depositing at 350 °C in rev-vdW-DF2. Only bare C atoms and chains become graphite, so any other fragments can jam the face, and delay that by over 100 K."}, {"member": "Ir(Me-amd)(CO)2", "note": "With shared crowding, 398 K. The precursor's carbon has no sink in the model's main runs, so any that stays shuts the face, and limits the growth by assumption. A lack of deposition by the precursor alone, or a window's upper end, is therefore no sign that it's stable. In the other limit, if its carbon can also become graphite with no barrier, which may be too easy, the precursor alone first goes on depositing at 175 °C in rev-vdW-DF2. Only bare C atoms and chains become graphite, so any other fragments can jam the face, and delay that by over 100 K.", "r²SCAN+rVV10": 548.0, "optB88-vdW": 448.0, "RPBE": 473.0}, {"member": "Ir(MeCp)(chd)", "note": "No temperature can be given in rev-vdW-DF2, r²SCAN+rVV10, optB88-vdW and RPBE. The precursor's carbon has no sink in the model's main runs, so any that stays shuts the face, and limits the growth by assumption. A lack of deposition by the precursor alone, or a window's upper end, is therefore no sign that it's stable. In the other limit, if its carbon can also become graphite with no barrier, which may be too easy, the precursor alone first goes on depositing at 425 °C in rev-vdW-DF2. Only bare C atoms and chains become graphite, so any other fragments can jam the face, and delay that by over 100 K."}, {"member": "Ir(MeCp)(cod)", "note": "No temperature can be given in rev-vdW-DF2, r²SCAN+rVV10, optB88-vdW and RPBE. The precursor's carbon has no sink in the model's main runs, so any that stays shuts the face, and limits the growth by assumption. A lack of deposition by the precursor alone, or a window's upper end, is therefore no sign that it's stable. In the other limit, if its carbon can also become graphite with no barrier, which may be too easy, the precursor alone first goes on depositing at 400 °C in rev-vdW-DF2. Only bare C atoms and chains become graphite, so any other fragments can jam the face, and delay that by over 100 K."}, {"member": "Ir(acac)(CO)2", "note": "No temperature can be given in RPBE. The precursor's carbon has no sink in the model's main runs, so any that stays shuts the face, and limits the growth by assumption. A lack of deposition by the precursor alone, or a window's upper end, is therefore no sign that it's stable. In the other limit, if its carbon can also become graphite with no barrier, which may be too easy, the precursor alone first goes on depositing at 175 °C in rev-vdW-DF2. Only bare C atoms and chains become graphite, so any other fragments can jam the face, and delay that by over 100 K.", "r²SCAN+rVV10": 598.0}, {"member": "Ir(acac)3", "note": "No temperature can be given in rev-vdW-DF2, r²SCAN+rVV10, optB88-vdW and RPBE. The precursor's carbon has no sink in the model's main runs, so any that stays shuts the face, and limits the growth by assumption. A lack of deposition by the precursor alone, or a window's upper end, is therefore no sign that it's stable. In the other limit, if its carbon can also become graphite with no barrier, which may be too easy, the precursor alone first goes on depositing at 225 °C in rev-vdW-DF2. Only bare C atoms and chains become graphite, so any other fragments can jam the face, and delay that by over 100 K."}, {"member": "Ir(cod)Cp", "note": "No temperature can be given in rev-vdW-DF2, r²SCAN+rVV10, optB88-vdW and RPBE. With shared crowding, 923 K. The precursor's carbon has no sink in the model's main runs, so any that stays shuts the face, and limits the growth by assumption. A lack of deposition by the precursor alone, or a window's upper end, is therefore no sign that it's stable. In the other limit, if its carbon can also become graphite with no barrier, which may be too easy, the precursor alone first goes on depositing at 450 °C in rev-vdW-DF2. Only bare C atoms and chains become graphite, so any other fragments can jam the face, and delay that by over 100 K."}, {"member": "Ir(hfac)(CO)2", "note": "No temperature can be given in rev-vdW-DF2, r²SCAN+rVV10, optB88-vdW and RPBE. The precursor's carbon has no sink in the model's main runs, so any that stays shuts the face, and limits the growth by assumption. A lack of deposition by the precursor alone, or a window's upper end, is therefore no sign that it's stable. In the other limit, if its carbon can also become graphite with no barrier, which may be too easy, the precursor alone still stops up to 650 °C in rev-vdW-DF2. Other residues, or fragments that don't reach bare C, can still shut the face, so that is no sign of stability either."}, {"member": "IrCl(CO)3", "note": "The precursor's carbon has no sink in the model's main runs, so any that stays shuts the face, and limits the growth by assumption. A lack of deposition by the precursor alone, or a window's upper end, is therefore no sign that it's stable. In the other limit, if its carbon can also become graphite with no barrier, which may be too easy, the precursor alone first goes on depositing at 200 °C in rev-vdW-DF2. Only bare C atoms and chains become graphite, so any other fragments can jam the face, and delay that by over 100 K. IrCl3 (which is assumed to be as volatile as IrI3) leaves as fast as its vapour pressure in the model allows at 525 to 600 °C in rev-vdW-DF2; 575 to 650 °C in r²SCAN+rVV10; 550 to 650 °C in optB88-vdW. That rate is an upper bound, and the pressure can be several powers of ten off, so any etching, onset or end of growth there is unsure.", "rev-vdW-DF2": 473.0}, {"member": "IrCp(CO)2", "note": "No temperature can be given in rev-vdW-DF2, r²SCAN+rVV10, optB88-vdW and RPBE. As the precursor lands, a ligand already lets go of much of its hold on the metal, so its binding includes that, and its first barriers aren't those of the whole molecule. Whether a search finds such a form is partly chance, and can make similar precursors' binding differ by over 2 eV. The precursor's carbon has no sink in the model's main runs, so any that stays shuts the face, and limits the growth by assumption. A lack of deposition by the precursor alone, or a window's upper end, is therefore no sign that it's stable. In the other limit, if its carbon can also become graphite with no barrier, which may be too easy, the precursor alone first goes on depositing at 450 °C in rev-vdW-DF2. Only bare C atoms and chains become graphite, so any other fragments can jam the face, and delay that by over 100 K."}, {"member": "IrH(CO)4", "note": "With shared crowding, 373 K. The precursor's carbon has no sink in the model's main runs, so any that stays shuts the face, and limits the growth by assumption. A lack of deposition by the precursor alone, or a window's upper end, is therefore no sign that it's stable. In the other limit, if its carbon can also become graphite with no barrier, which may be too easy, the precursor alone first goes on depositing at 75 °C in rev-vdW-DF2. Only bare C atoms and chains become graphite, so any other fragments can jam the face, and delay that by over 100 K.", "rev-vdW-DF2": 348.0, "r²SCAN+rVV10": 373.0, "optB88-vdW": 348.0, "RPBE": 348.0}, {"member": "IrH(PF3)4", "note": "None up to 923 K in rev-vdW-DF2 and RPBE.", "r²SCAN+rVV10": 373.0, "optB88-vdW": 448.0}]}, {"quantity": "the lowest temperature at which one dose of the precursor by itself leaves a C atom a nm² in broken ligands, in K", "methods_and_checks": ["Our own mean-field simulations of thermal ALD on one face of the film, every 25 °C from 50 to 650 °C, with rate constants from plane-wave DFT: rev-vdW-DF2's structures and vibrations, and each functional's single points. Doses are 10 Pa of the precursor for 2 s and 100 Pa of each co-reactant for 10 s. optB88-vdW is close kin to rev-vdW-DF2, and RPBE has no dispersion, which can give a molecule a false barrier to landing. The model has only the film's own surface and buries free carbon only where a quantity says so, so it can miss the decomposition that ends a real window. It assumes that by-products never return, so that an uphill cycle can run, that a dose of Si or B limits itself, and that just one layer of a compound film can react in a cycle, and mixes freely. It also assumes that H and a co-reactant's own species don't crowd the precursor's, though in DFT's layers they do. Many windows rest on that, so a note gives rev-vdW-DF2's value with shared crowding where it differs. Each cycle has its own list of steps, whose choice can change a carbon-bearing precursor's growth hundreds of times, and decide whether there is any. A full layer can jam, since a step's products need their whole size in it, which can give a false lack of growth. Growth can be very sensitive to those sizes: making one residue 7% smaller cut one cycle's a hundredfold, and giving fragments that differ only in H their own sizes, in place of one, moved some onsets by over 200 K, in several functionals alike. Growth counts as the film's where it's near its composition, the precursor doesn't go on depositing with its residues, and no one foreign solid stays favoured, with over one atom a nm² of its foreign elements on the face, through all the doses (in unlimited growth, the precursor's) of the last cycle, or of most of the last ones where they swing. One usually is after some dose, so a real film may be impure. Growth doesn't count as self-limited where a longer dose of the precursor, or of a co-reactant with Al or Zn, was found to raise the deposit steeply, to several layers. All four functionals put every checked deposition from a halide, a carbonyl or RuO4 too far uphill, by about half of its enthalpy's mean size, so a lack of growth, or etching, may be false even where they agree. This model missed our pass mark against published processes (70% of each outcome right, and temperatures within 50 K, better than guessing their median and 75% in order). So did an earlier version, whose cases guided its changes. It ran at its own doses, on flat faces, and is fitted to no case, but wasn't built blind to any. Growth counted, self-limited or not, at any temperature that the paper tried, unless one foreign solid stayed favoured. The figures are rev-vdW-DF2's. Its new cases are too few for a pass. Of 6 processes that grew the metal, it grew it in 3, but all of those are just old cases with one more dose. In 6 that grew an oxide or a nitride, it grew no metal, but nothing else either. For 7 precursors, its temperatures of decomposition were a mean 219 K from the published ones (42% of the absolute temperature; +162 K with its sign), or 120 K (23%; +40 K) if their carbon can become graphite, against 85 K for guessing their median. Many of the published ones are only upper bounds, and one is disputed. On the old cases, which are no test of the changes, it grew the metal in 19 of the 24 that did (RPBE in 4, and rev-vdW-DF2 in 2 if every adsorbate crowds every other), and wrongly in 3 of the 11 that didn't. It was off by 78 K (16%; +58 K) in 18 lowest reported temperatures of growth, against 47 K for guessing, and by 267 K (50%; +255 K) in 8 of decomposition, or 126 K (24%; +37 K) with graphite, against 86 K. Temperatures outside 50 to 650 °C count as those ends, and without graphite 9 of the 15 precursors didn't decompose below 650 °C. Most of the processes that grew the metal burn the ligands of Ru, Rh or Ir, and none confirms the model's growth from a chloride, or of a silicide or an aluminide. The model also missed our pass mark on published processes for Co, Cu, Ni, Pt, W and four nitrides, with no silicide or aluminide among them. They were listed beforehand, but the model was then changed after runs on closely related cycles, and a few weren't calculated. In rev-vdW-DF2 it grew the metal in 13 of 15 that did (7 if every adsorbate crowds every other, and 4 in RPBE), though two of those were only a Cu precursor's own decomposition. The count stayed at 13 until more of nitrogen's steps were added, which made it 14, but that came after these results had been seen, so the gain is no test. It grew the metal in just 2 of 12 more that had been set aside as poorer tests. It grew a conducting nitride in 2 of 10 that did, and only from 450 °C. Of 28 that gave an oxide, another nitride or nothing, it wrongly grew the conductor in 11 (4 with that crowding), and nothing in 14. With O₂ or O₃ as the only co-reactant, all 12 processes of Co, Cu, Ni and W really gave oxides, but it gave the metal in 7. It was off by a mean 122 K (23% of the absolute temperature; +89 K with its sign) in 11 lowest reported temperatures of growth, most of all on the nitrides, against 79 K for guessing their median. In 11 temperatures of decomposition, many only bounds and none on Cu or Ni, it was off by 264 K (51%; +264 K), or 135 K (26%; +84 K) with graphite, against 66 K. Those figures count as 650 °C the 2 that didn't grow below that, and the 7 that didn't decompose (1 with graphite)."], "members": [{"member": "Ir(C2H4)2(acac)", "note": "None up to 923 K in RPBE. Perhaps lower in rev-vdW-DF2, r²SCAN+rVV10 and optB88-vdW. Its outcome depends on steps whose tops weren't found. The precursor's carbon has no sink in the model's main runs, so any that stays shuts the face, and limits the growth by assumption. A lack of deposition by the precursor alone, or a window's upper end, is therefore no sign that it's stable. In the other limit, if its carbon can also become graphite with no barrier, which may be too easy, the precursor alone first goes on depositing at 150 °C in rev-vdW-DF2. Only bare C atoms and chains become graphite, so any other fragments can jam the face, and delay that by over 100 K."}, {"member": "Ir(C2H4)2Cp", "note": "None up to 923 K in RPBE. Perhaps lower in rev-vdW-DF2, r²SCAN+rVV10 and optB88-vdW. The precursor's carbon has no sink in the model's main runs, so any that stays shuts the face, and limits the growth by assumption. A lack of deposition by the precursor alone, or a window's upper end, is therefore no sign that it's stable. In the other limit, if its carbon can also become graphite with no barrier, which may be too easy, the precursor alone first goes on depositing at 400 °C in rev-vdW-DF2. Only bare C atoms and chains become graphite, so any other fragments can jam the face, and delay that by over 100 K."}, {"member": "Ir(CH2CHCH2)(CO)3", "note": "Perhaps lower in rev-vdW-DF2, r²SCAN+rVV10 and optB88-vdW. With shared crowding, 398 K. The precursor's carbon has no sink in the model's main runs, so any that stays shuts the face, and limits the growth by assumption. A lack of deposition by the precursor alone, or a window's upper end, is therefore no sign that it's stable. In the other limit, if its carbon can also become graphite with no barrier, which may be too easy, the precursor alone first goes on depositing at 75 °C in rev-vdW-DF2. Only bare C atoms and chains become graphite, so any other fragments can jam the face, and delay that by over 100 K."}, {"member": "Ir(CH2CHCH2)3", "note": "None up to 923 K in RPBE. Perhaps lower in rev-vdW-DF2, r²SCAN+rVV10 and optB88-vdW. As the precursor lands, a ligand already lets go of much of its hold on the metal, so its binding includes that, and its first barriers aren't those of the whole molecule. Whether a search finds such a form is partly chance, and can make similar precursors' binding differ by over 2 eV. The precursor's carbon has no sink in the model's main runs, so any that stays shuts the face, and limits the growth by assumption. A lack of deposition by the precursor alone, or a window's upper end, is therefore no sign that it's stable. In the other limit, if its carbon can also become graphite with no barrier, which may be too easy, the precursor alone first goes on depositing at 200 °C in rev-vdW-DF2. Only bare C atoms and chains become graphite, so any other fragments can jam the face, and delay that by over 100 K."}, {"member": "Ir(CH2CHCHCH2)Cp", "note": "None up to 923 K in RPBE. Perhaps lower in rev-vdW-DF2, r²SCAN+rVV10 and optB88-vdW. The precursor's carbon has no sink in the model's main runs, so any that stays shuts the face, and limits the growth by assumption. A lack of deposition by the precursor alone, or a window's upper end, is therefore no sign that it's stable. In the other limit, if its carbon can also become graphite with no barrier, which may be too easy, the precursor alone first goes on depositing at 475 °C in rev-vdW-DF2. Only bare C atoms and chains become graphite, so any other fragments can jam the face, and delay that by over 100 K."}, {"member": "Ir(EtCp)(CO)2", "note": "Perhaps lower in rev-vdW-DF2, r²SCAN+rVV10 and optB88-vdW. At 575 °C in rev-vdW-DF2; 600 to 650 °C in r²SCAN+rVV10 the deposit rises in step with the precursor's dose, though the precursor alone deposits almost nothing. That run has only the shared steps, and may crowd the precursor's own O, N or Si differently, so either result may be false. As the precursor lands, a ligand already lets go of much of its hold on the metal, so its binding includes that, and its first barriers aren't those of the whole molecule. Whether a search finds such a form is partly chance, and can make similar precursors' binding differ by over 2 eV. The precursor's carbon has no sink in the model's main runs, so any that stays shuts the face, and limits the growth by assumption. A lack of deposition by the precursor alone, or a window's upper end, is therefore no sign that it's stable. In the other limit, if its carbon can also become graphite with no barrier, which may be too easy, the precursor alone first goes on depositing at 225 °C in rev-vdW-DF2. Only bare C atoms and chains become graphite, so any other fragments can jam the face, and delay that by over 100 K."}, {"member": "Ir(EtCp)(chd)", "note": "None up to 923 K in RPBE. Perhaps lower in rev-vdW-DF2, r²SCAN+rVV10 and optB88-vdW. The precursor's carbon has no sink in the model's main runs, so any that stays shuts the face, and limits the growth by assumption. A lack of deposition by the precursor alone, or a window's upper end, is therefore no sign that it's stable. In the other limit, if its carbon can also become graphite with no barrier, which may be too easy, the precursor alone first goes on depositing at 350 °C in rev-vdW-DF2. Only bare C atoms and chains become graphite, so any other fragments can jam the face, and delay that by over 100 K."}, {"member": "Ir(EtCp)(cod)", "note": "None up to 923 K in RPBE. Perhaps lower in rev-vdW-DF2, r²SCAN+rVV10 and optB88-vdW. The precursor's carbon has no sink in the model's main runs, so any that stays shuts the face, and limits the growth by assumption. A lack of deposition by the precursor alone, or a window's upper end, is therefore no sign that it's stable. In the other limit, if its carbon can also become graphite with no barrier, which may be too easy, the precursor alone first goes on depositing at 350 °C in rev-vdW-DF2. Only bare C atoms and chains become graphite, so any other fragments can jam the face, and delay that by over 100 K."}, {"member": "Ir(Me-amd)(CO)2", "note": "Perhaps lower in rev-vdW-DF2, r²SCAN+rVV10 and optB88-vdW. The precursor's carbon has no sink in the model's main runs, so any that stays shuts the face, and limits the growth by assumption. A lack of deposition by the precursor alone, or a window's upper end, is therefore no sign that it's stable. In the other limit, if its carbon can also become graphite with no barrier, which may be too easy, the precursor alone first goes on depositing at 175 °C in rev-vdW-DF2. Only bare C atoms and chains become graphite, so any other fragments can jam the face, and delay that by over 100 K.", "RPBE": 448.0}, {"member": "Ir(MeCp)(chd)", "note": "None up to 923 K in RPBE. Perhaps lower in rev-vdW-DF2, r²SCAN+rVV10 and optB88-vdW. The precursor's carbon has no sink in the model's main runs, so any that stays shuts the face, and limits the growth by assumption. A lack of deposition by the precursor alone, or a window's upper end, is therefore no sign that it's stable. In the other limit, if its carbon can also become graphite with no barrier, which may be too easy, the precursor alone first goes on depositing at 425 °C in rev-vdW-DF2. Only bare C atoms and chains become graphite, so any other fragments can jam the face, and delay that by over 100 K."}, {"member": "Ir(MeCp)(cod)", "note": "None up to 923 K in RPBE. Perhaps lower in rev-vdW-DF2, r²SCAN+rVV10 and optB88-vdW. The precursor's carbon has no sink in the model's main runs, so any that stays shuts the face, and limits the growth by assumption. A lack of deposition by the precursor alone, or a window's upper end, is therefore no sign that it's stable. In the other limit, if its carbon can also become graphite with no barrier, which may be too easy, the precursor alone first goes on depositing at 400 °C in rev-vdW-DF2. Only bare C atoms and chains become graphite, so any other fragments can jam the face, and delay that by over 100 K."}, {"member": "Ir(acac)(CO)2", "note": "None up to 923 K in RPBE. Perhaps lower in rev-vdW-DF2, r²SCAN+rVV10 and optB88-vdW. The precursor's carbon has no sink in the model's main runs, so any that stays shuts the face, and limits the growth by assumption. A lack of deposition by the precursor alone, or a window's upper end, is therefore no sign that it's stable. In the other limit, if its carbon can also become graphite with no barrier, which may be too easy, the precursor alone first goes on depositing at 175 °C in rev-vdW-DF2. Only bare C atoms and chains become graphite, so any other fragments can jam the face, and delay that by over 100 K."}, {"member": "Ir(acac)3", "note": "None up to 923 K in RPBE. Perhaps lower in rev-vdW-DF2, r²SCAN+rVV10 and optB88-vdW. The precursor's carbon has no sink in the model's main runs, so any that stays shuts the face, and limits the growth by assumption. A lack of deposition by the precursor alone, or a window's upper end, is therefore no sign that it's stable. In the other limit, if its carbon can also become graphite with no barrier, which may be too easy, the precursor alone first goes on depositing at 225 °C in rev-vdW-DF2. Only bare C atoms and chains become graphite, so any other fragments can jam the face, and delay that by over 100 K."}, {"member": "Ir(cod)Cp", "note": "None up to 923 K in RPBE. Perhaps lower in rev-vdW-DF2, r²SCAN+rVV10 and optB88-vdW. The precursor's carbon has no sink in the model's main runs, so any that stays shuts the face, and limits the growth by assumption. A lack of deposition by the precursor alone, or a window's upper end, is therefore no sign that it's stable. In the other limit, if its carbon can also become graphite with no barrier, which may be too easy, the precursor alone first goes on depositing at 450 °C in rev-vdW-DF2. Only bare C atoms and chains become graphite, so any other fragments can jam the face, and delay that by over 100 K."}, {"member": "Ir(hfac)(CO)2", "note": "None up to 923 K in RPBE. Perhaps lower in rev-vdW-DF2, r²SCAN+rVV10 and optB88-vdW. The precursor's carbon has no sink in the model's main runs, so any that stays shuts the face, and limits the growth by assumption. A lack of deposition by the precursor alone, or a window's upper end, is therefore no sign that it's stable. In the other limit, if its carbon can also become graphite with no barrier, which may be too easy, the precursor alone still stops up to 650 °C in rev-vdW-DF2. Other residues, or fragments that don't reach bare C, can still shut the face, so that is no sign of stability either."}, {"member": "IrCl(CO)3", "note": "None up to 923 K in rev-vdW-DF2, r²SCAN+rVV10, optB88-vdW and RPBE. The precursor's carbon has no sink in the model's main runs, so any that stays shuts the face, and limits the growth by assumption. A lack of deposition by the precursor alone, or a window's upper end, is therefore no sign that it's stable. In the other limit, if its carbon can also become graphite with no barrier, which may be too easy, the precursor alone first goes on depositing at 200 °C in rev-vdW-DF2. Only bare C atoms and chains become graphite, so any other fragments can jam the face, and delay that by over 100 K. IrCl3 (which is assumed to be as volatile as IrI3) leaves as fast as its vapour pressure in the model allows at 525 to 600 °C in rev-vdW-DF2; 575 to 650 °C in r²SCAN+rVV10; 550 to 650 °C in optB88-vdW. That rate is an upper bound, and the pressure can be several powers of ten off, so any etching, onset or end of growth there is unsure."}, {"member": "IrCp(CO)2", "note": "Perhaps lower in rev-vdW-DF2, r²SCAN+rVV10 and optB88-vdW. With shared crowding, 373 K. As the precursor lands, a ligand already lets go of much of its hold on the metal, so its binding includes that, and its first barriers aren't those of the whole molecule. Whether a search finds such a form is partly chance, and can make similar precursors' binding differ by over 2 eV. The precursor's carbon has no sink in the model's main runs, so any that stays shuts the face, and limits the growth by assumption. A lack of deposition by the precursor alone, or a window's upper end, is therefore no sign that it's stable. In the other limit, if its carbon can also become graphite with no barrier, which may be too easy, the precursor alone first goes on depositing at 450 °C in rev-vdW-DF2. Only bare C atoms and chains become graphite, so any other fragments can jam the face, and delay that by over 100 K.", "RPBE": 598.0}, {"member": "IrH(CO)4", "note": "None up to 923 K in rev-vdW-DF2, r²SCAN+rVV10, optB88-vdW and RPBE. The precursor's carbon has no sink in the model's main runs, so any that stays shuts the face, and limits the growth by assumption. A lack of deposition by the precursor alone, or a window's upper end, is therefore no sign that it's stable. In the other limit, if its carbon can also become graphite with no barrier, which may be too easy, the precursor alone first goes on depositing at 75 °C in rev-vdW-DF2. Only bare C atoms and chains become graphite, so any other fragments can jam the face, and delay that by over 100 K."}]}, {"quantity": "the lowest temperature at which the precursor by itself goes on depositing if its carbon can also become graphite with no barrier, in K", "methods_and_checks": ["Our own mean-field simulations of thermal ALD on one face of the film, every 25 °C from 50 to 650 °C, with rate constants from plane-wave DFT: rev-vdW-DF2's structures and vibrations, and each functional's single points. Doses are 10 Pa of the precursor for 2 s and 100 Pa of each co-reactant for 10 s. optB88-vdW is close kin to rev-vdW-DF2, and RPBE has no dispersion, which can give a molecule a false barrier to landing. The model has only the film's own surface and buries free carbon only where a quantity says so, so it can miss the decomposition that ends a real window. It assumes that by-products never return, so that an uphill cycle can run, that a dose of Si or B limits itself, and that just one layer of a compound film can react in a cycle, and mixes freely. It also assumes that H and a co-reactant's own species don't crowd the precursor's, though in DFT's layers they do. Many windows rest on that, so a note gives rev-vdW-DF2's value with shared crowding where it differs. Each cycle has its own list of steps, whose choice can change a carbon-bearing precursor's growth hundreds of times, and decide whether there is any. A full layer can jam, since a step's products need their whole size in it, which can give a false lack of growth. Growth can be very sensitive to those sizes: making one residue 7% smaller cut one cycle's a hundredfold, and giving fragments that differ only in H their own sizes, in place of one, moved some onsets by over 200 K, in several functionals alike. Growth counts as the film's where it's near its composition, the precursor doesn't go on depositing with its residues, and no one foreign solid stays favoured, with over one atom a nm² of its foreign elements on the face, through all the doses (in unlimited growth, the precursor's) of the last cycle, or of most of the last ones where they swing. One usually is after some dose, so a real film may be impure. Growth doesn't count as self-limited where a longer dose of the precursor, or of a co-reactant with Al or Zn, was found to raise the deposit steeply, to several layers. All four functionals put every checked deposition from a halide, a carbonyl or RuO4 too far uphill, by about half of its enthalpy's mean size, so a lack of growth, or etching, may be false even where they agree. This model missed our pass mark against published processes (70% of each outcome right, and temperatures within 50 K, better than guessing their median and 75% in order). So did an earlier version, whose cases guided its changes. It ran at its own doses, on flat faces, and is fitted to no case, but wasn't built blind to any. Growth counted, self-limited or not, at any temperature that the paper tried, unless one foreign solid stayed favoured. The figures are rev-vdW-DF2's. Its new cases are too few for a pass. Of 6 processes that grew the metal, it grew it in 3, but all of those are just old cases with one more dose. In 6 that grew an oxide or a nitride, it grew no metal, but nothing else either. For 7 precursors, its temperatures of decomposition were a mean 219 K from the published ones (42% of the absolute temperature; +162 K with its sign), or 120 K (23%; +40 K) if their carbon can become graphite, against 85 K for guessing their median. Many of the published ones are only upper bounds, and one is disputed. On the old cases, which are no test of the changes, it grew the metal in 19 of the 24 that did (RPBE in 4, and rev-vdW-DF2 in 2 if every adsorbate crowds every other), and wrongly in 3 of the 11 that didn't. It was off by 78 K (16%; +58 K) in 18 lowest reported temperatures of growth, against 47 K for guessing, and by 267 K (50%; +255 K) in 8 of decomposition, or 126 K (24%; +37 K) with graphite, against 86 K. Temperatures outside 50 to 650 °C count as those ends, and without graphite 9 of the 15 precursors didn't decompose below 650 °C. Most of the processes that grew the metal burn the ligands of Ru, Rh or Ir, and none confirms the model's growth from a chloride, or of a silicide or an aluminide. The model also missed our pass mark on published processes for Co, Cu, Ni, Pt, W and four nitrides, with no silicide or aluminide among them. They were listed beforehand, but the model was then changed after runs on closely related cycles, and a few weren't calculated. In rev-vdW-DF2 it grew the metal in 13 of 15 that did (7 if every adsorbate crowds every other, and 4 in RPBE), though two of those were only a Cu precursor's own decomposition. The count stayed at 13 until more of nitrogen's steps were added, which made it 14, but that came after these results had been seen, so the gain is no test. It grew the metal in just 2 of 12 more that had been set aside as poorer tests. It grew a conducting nitride in 2 of 10 that did, and only from 450 °C. Of 28 that gave an oxide, another nitride or nothing, it wrongly grew the conductor in 11 (4 with that crowding), and nothing in 14. With O₂ or O₃ as the only co-reactant, all 12 processes of Co, Cu, Ni and W really gave oxides, but it gave the metal in 7. It was off by a mean 122 K (23% of the absolute temperature; +89 K with its sign) in 11 lowest reported temperatures of growth, most of all on the nitrides, against 79 K for guessing their median. In 11 temperatures of decomposition, many only bounds and none on Cu or Ni, it was off by 264 K (51%; +264 K), or 135 K (26%; +84 K) with graphite, against 66 K. Those figures count as 650 °C the 2 that didn't grow below that, and the 7 that didn't decompose (1 with graphite)."], "members": [{"member": "Ir(C2H4)2(acac)", "note": "No temperature can be given in RPBE. With shared crowding, 448 K. Its outcome depends on steps whose tops weren't found. The precursor's carbon has no sink in the model's main runs, so any that stays shuts the face, and limits the growth by assumption. A lack of deposition by the precursor alone, or a window's upper end, is therefore no sign that it's stable. In the other limit, if its carbon can also become graphite with no barrier, which may be too easy, the precursor alone first goes on depositing at 150 °C in rev-vdW-DF2. Only bare C atoms and chains become graphite, so any other fragments can jam the face, and delay that by over 100 K.", "rev-vdW-DF2": 423.0, "r²SCAN+rVV10": 473.0, "optB88-vdW": 423.0}, {"member": "Ir(C2H4)2Cp", "note": "No temperature can be given in RPBE. The precursor's carbon has no sink in the model's main runs, so any that stays shuts the face, and limits the growth by assumption. A lack of deposition by the precursor alone, or a window's upper end, is therefore no sign that it's stable. In the other limit, if its carbon can also become graphite with no barrier, which may be too easy, the precursor alone first goes on depositing at 400 °C in rev-vdW-DF2. Only bare C atoms and chains become graphite, so any other fragments can jam the face, and delay that by over 100 K.", "rev-vdW-DF2": 673.0, "r²SCAN+rVV10": 698.0, "optB88-vdW": 673.0}, {"member": "Ir(CH2CHCH2)(CO)3", "note": "With shared crowding, 373 K. The precursor's carbon has no sink in the model's main runs, so any that stays shuts the face, and limits the growth by assumption. A lack of deposition by the precursor alone, or a window's upper end, is therefore no sign that it's stable. In the other limit, if its carbon can also become graphite with no barrier, which may be too easy, the precursor alone first goes on depositing at 75 °C in rev-vdW-DF2. Only bare C atoms and chains become graphite, so any other fragments can jam the face, and delay that by over 100 K.", "rev-vdW-DF2": 348.0, "r²SCAN+rVV10": 373.0, "optB88-vdW": 348.0, "RPBE": 473.0}, {"member": "Ir(CH2CHCH2)3", "note": "No temperature can be given in RPBE. As the precursor lands, a ligand already lets go of much of its hold on the metal, so its binding includes that, and its first barriers aren't those of the whole molecule. Whether a search finds such a form is partly chance, and can make similar precursors' binding differ by over 2 eV. The precursor's carbon has no sink in the model's main runs, so any that stays shuts the face, and limits the growth by assumption. A lack of deposition by the precursor alone, or a window's upper end, is therefore no sign that it's stable. In the other limit, if its carbon can also become graphite with no barrier, which may be too easy, the precursor alone first goes on depositing at 200 °C in rev-vdW-DF2. Only bare C atoms and chains become graphite, so any other fragments can jam the face, and delay that by over 100 K.", "rev-vdW-DF2": 473.0, "optB88-vdW": 473.0}, {"member": "Ir(CH2CHCHCH2)Cp", "note": "No temperature can be given in RPBE. With shared crowding, 723 K. The precursor's carbon has no sink in the model's main runs, so any that stays shuts the face, and limits the growth by assumption. A lack of deposition by the precursor alone, or a window's upper end, is therefore no sign that it's stable. In the other limit, if its carbon can also become graphite with no barrier, which may be too easy, the precursor alone first goes on depositing at 475 °C in rev-vdW-DF2. Only bare C atoms and chains become graphite, so any other fragments can jam the face, and delay that by over 100 K.", "rev-vdW-DF2": 748.0, "r²SCAN+rVV10": 773.0, "optB88-vdW": 748.0}, {"member": "Ir(EtCp)(CO)2", "note": "With shared crowding, 373 K. At 575 °C in rev-vdW-DF2; 600 to 650 °C in r²SCAN+rVV10 the deposit rises in step with the precursor's dose, though the precursor alone deposits almost nothing. That run has only the shared steps, and may crowd the precursor's own O, N or Si differently, so either result may be false. As the precursor lands, a ligand already lets go of much of its hold on the metal, so its binding includes that, and its first barriers aren't those of the whole molecule. Whether a search finds such a form is partly chance, and can make similar precursors' binding differ by over 2 eV. The precursor's carbon has no sink in the model's main runs, so any that stays shuts the face, and limits the growth by assumption. A lack of deposition by the precursor alone, or a window's upper end, is therefore no sign that it's stable. In the other limit, if its carbon can also become graphite with no barrier, which may be too easy, the precursor alone first goes on depositing at 225 °C in rev-vdW-DF2. Only bare C atoms and chains become graphite, so any other fragments can jam the face, and delay that by over 100 K.", "optB88-vdW": 473.0, "RPBE": 598.0}, {"member": "Ir(EtCp)(chd)", "note": "No temperature can be given in RPBE. The precursor's carbon has no sink in the model's main runs, so any that stays shuts the face, and limits the growth by assumption. A lack of deposition by the precursor alone, or a window's upper end, is therefore no sign that it's stable. In the other limit, if its carbon can also become graphite with no barrier, which may be too easy, the precursor alone first goes on depositing at 350 °C in rev-vdW-DF2. Only bare C atoms and chains become graphite, so any other fragments can jam the face, and delay that by over 100 K.", "rev-vdW-DF2": 623.0, "r²SCAN+rVV10": 673.0, "optB88-vdW": 623.0}, {"member": "Ir(EtCp)(cod)", "note": "No temperature can be given in RPBE. The precursor's carbon has no sink in the model's main runs, so any that stays shuts the face, and limits the growth by assumption. A lack of deposition by the precursor alone, or a window's upper end, is therefore no sign that it's stable. In the other limit, if its carbon can also become graphite with no barrier, which may be too easy, the precursor alone first goes on depositing at 350 °C in rev-vdW-DF2. Only bare C atoms and chains become graphite, so any other fragments can jam the face, and delay that by over 100 K.", "rev-vdW-DF2": 623.0, "r²SCAN+rVV10": 698.0, "optB88-vdW": 623.0}, {"member": "Ir(Me-amd)(CO)2", "note": "With shared crowding, 398 K. The precursor's carbon has no sink in the model's main runs, so any that stays shuts the face, and limits the growth by assumption. A lack of deposition by the precursor alone, or a window's upper end, is therefore no sign that it's stable. In the other limit, if its carbon can also become graphite with no barrier, which may be too easy, the precursor alone first goes on depositing at 175 °C in rev-vdW-DF2. Only bare C atoms and chains become graphite, so any other fragments can jam the face, and delay that by over 100 K.", "rev-vdW-DF2": 448.0, "optB88-vdW": 448.0, "RPBE": 473.0}, {"member": "Ir(MeCp)(chd)", "note": "No temperature can be given in RPBE. With shared crowding, 673 K. The precursor's carbon has no sink in the model's main runs, so any that stays shuts the face, and limits the growth by assumption. A lack of deposition by the precursor alone, or a window's upper end, is therefore no sign that it's stable. In the other limit, if its carbon can also become graphite with no barrier, which may be too easy, the precursor alone first goes on depositing at 425 °C in rev-vdW-DF2. Only bare C atoms and chains become graphite, so any other fragments can jam the face, and delay that by over 100 K.", "rev-vdW-DF2": 698.0, "r²SCAN+rVV10": 748.0, "optB88-vdW": 673.0}, {"member": "Ir(MeCp)(cod)", "note": "No temperature can be given in RPBE. With shared crowding, 648 K. The precursor's carbon has no sink in the model's main runs, so any that stays shuts the face, and limits the growth by assumption. A lack of deposition by the precursor alone, or a window's upper end, is therefore no sign that it's stable. In the other limit, if its carbon can also become graphite with no barrier, which may be too easy, the precursor alone first goes on depositing at 400 °C in rev-vdW-DF2. Only bare C atoms and chains become graphite, so any other fragments can jam the face, and delay that by over 100 K.", "rev-vdW-DF2": 673.0, "r²SCAN+rVV10": 673.0, "optB88-vdW": 773.0}, {"member": "Ir(acac)(CO)2", "note": "The precursor's carbon has no sink in the model's main runs, so any that stays shuts the face, and limits the growth by assumption. A lack of deposition by the precursor alone, or a window's upper end, is therefore no sign that it's stable. In the other limit, if its carbon can also become graphite with no barrier, which may be too easy, the precursor alone first goes on depositing at 175 °C in rev-vdW-DF2. Only bare C atoms and chains become graphite, so any other fragments can jam the face, and delay that by over 100 K.", "rev-vdW-DF2": 448.0, "r²SCAN+rVV10": 473.0, "optB88-vdW": 448.0}, {"member": "Ir(acac)3", "note": "No temperature can be given in RPBE. The precursor's carbon has no sink in the model's main runs, so any that stays shuts the face, and limits the growth by assumption. A lack of deposition by the precursor alone, or a window's upper end, is therefore no sign that it's stable. In the other limit, if its carbon can also become graphite with no barrier, which may be too easy, the precursor alone first goes on depositing at 225 °C in rev-vdW-DF2. Only bare C atoms and chains become graphite, so any other fragments can jam the face, and delay that by over 100 K.", "r²SCAN+rVV10": 548.0}, {"member": "Ir(cod)Cp", "note": "No temperature can be given in RPBE. With shared crowding, 698 K. The precursor's carbon has no sink in the model's main runs, so any that stays shuts the face, and limits the growth by assumption. A lack of deposition by the precursor alone, or a window's upper end, is therefore no sign that it's stable. In the other limit, if its carbon can also become graphite with no barrier, which may be too easy, the precursor alone first goes on depositing at 450 °C in rev-vdW-DF2. Only bare C atoms and chains become graphite, so any other fragments can jam the face, and delay that by over 100 K.", "rev-vdW-DF2": 723.0, "r²SCAN+rVV10": 773.0, "optB88-vdW": 748.0}, {"member": "Ir(hfac)(CO)2", "note": "No temperature can be given in rev-vdW-DF2, r²SCAN+rVV10, optB88-vdW and RPBE. The precursor's carbon has no sink in the model's main runs, so any that stays shuts the face, and limits the growth by assumption. A lack of deposition by the precursor alone, or a window's upper end, is therefore no sign that it's stable. In the other limit, if its carbon can also become graphite with no barrier, which may be too easy, the precursor alone still stops up to 650 °C in rev-vdW-DF2. Other residues, or fragments that don't reach bare C, can still shut the face, so that is no sign of stability either."}, {"member": "IrCl(CO)3", "note": "The precursor's carbon has no sink in the model's main runs, so any that stays shuts the face, and limits the growth by assumption. A lack of deposition by the precursor alone, or a window's upper end, is therefore no sign that it's stable. In the other limit, if its carbon can also become graphite with no barrier, which may be too easy, the precursor alone first goes on depositing at 200 °C in rev-vdW-DF2. Only bare C atoms and chains become graphite, so any other fragments can jam the face, and delay that by over 100 K. IrCl3 (which is assumed to be as volatile as IrI3) leaves as fast as its vapour pressure in the model allows at 525 to 600 °C in rev-vdW-DF2; 575 to 650 °C in r²SCAN+rVV10; 550 to 650 °C in optB88-vdW. That rate is an upper bound, and the pressure can be several powers of ten off, so any etching, onset or end of growth there is unsure.", "rev-vdW-DF2": 473.0}, {"member": "IrCp(CO)2", "note": "As the precursor lands, a ligand already lets go of much of its hold on the metal, so its binding includes that, and its first barriers aren't those of the whole molecule. Whether a search finds such a form is partly chance, and can make similar precursors' binding differ by over 2 eV. The precursor's carbon has no sink in the model's main runs, so any that stays shuts the face, and limits the growth by assumption. A lack of deposition by the precursor alone, or a window's upper end, is therefore no sign that it's stable. In the other limit, if its carbon can also become graphite with no barrier, which may be too easy, the precursor alone first goes on depositing at 450 °C in rev-vdW-DF2. Only bare C atoms and chains become graphite, so any other fragments can jam the face, and delay that by over 100 K.", "rev-vdW-DF2": 723.0, "r²SCAN+rVV10": 748.0, "optB88-vdW": 723.0, "RPBE": 673.0}, {"member": "IrH(CO)4", "note": "With shared crowding, 373 K. The precursor's carbon has no sink in the model's main runs, so any that stays shuts the face, and limits the growth by assumption. A lack of deposition by the precursor alone, or a window's upper end, is therefore no sign that it's stable. In the other limit, if its carbon can also become graphite with no barrier, which may be too easy, the precursor alone first goes on depositing at 75 °C in rev-vdW-DF2. Only bare C atoms and chains become graphite, so any other fragments can jam the face, and delay that by over 100 K.", "rev-vdW-DF2": 348.0, "r²SCAN+rVV10": 373.0, "optB88-vdW": 348.0, "RPBE": 348.0}]}, {"quantity": "the width of the film's window of self-limited growth up to 400 °C, in K (25 for each temperature in it)", "methods_and_checks": ["Our own mean-field simulations of thermal ALD on one face of the film, every 25 °C from 50 to 650 °C, with rate constants from plane-wave DFT: rev-vdW-DF2's structures and vibrations, and each functional's single points. Doses are 10 Pa of the precursor for 2 s and 100 Pa of each co-reactant for 10 s. optB88-vdW is close kin to rev-vdW-DF2, and RPBE has no dispersion, which can give a molecule a false barrier to landing. The model has only the film's own surface and buries free carbon only where a quantity says so, so it can miss the decomposition that ends a real window. It assumes that by-products never return, so that an uphill cycle can run, that a dose of Si or B limits itself, and that just one layer of a compound film can react in a cycle, and mixes freely. It also assumes that H and a co-reactant's own species don't crowd the precursor's, though in DFT's layers they do. Many windows rest on that, so a note gives rev-vdW-DF2's value with shared crowding where it differs. Each cycle has its own list of steps, whose choice can change a carbon-bearing precursor's growth hundreds of times, and decide whether there is any. A full layer can jam, since a step's products need their whole size in it, which can give a false lack of growth. Growth can be very sensitive to those sizes: making one residue 7% smaller cut one cycle's a hundredfold, and giving fragments that differ only in H their own sizes, in place of one, moved some onsets by over 200 K, in several functionals alike. Growth counts as the film's where it's near its composition, the precursor doesn't go on depositing with its residues, and no one foreign solid stays favoured, with over one atom a nm² of its foreign elements on the face, through all the doses (in unlimited growth, the precursor's) of the last cycle, or of most of the last ones where they swing. One usually is after some dose, so a real film may be impure. Growth doesn't count as self-limited where a longer dose of the precursor, or of a co-reactant with Al or Zn, was found to raise the deposit steeply, to several layers. All four functionals put every checked deposition from a halide, a carbonyl or RuO4 too far uphill, by about half of its enthalpy's mean size, so a lack of growth, or etching, may be false even where they agree. This model missed our pass mark against published processes (70% of each outcome right, and temperatures within 50 K, better than guessing their median and 75% in order). So did an earlier version, whose cases guided its changes. It ran at its own doses, on flat faces, and is fitted to no case, but wasn't built blind to any. Growth counted, self-limited or not, at any temperature that the paper tried, unless one foreign solid stayed favoured. The figures are rev-vdW-DF2's. Its new cases are too few for a pass. Of 6 processes that grew the metal, it grew it in 3, but all of those are just old cases with one more dose. In 6 that grew an oxide or a nitride, it grew no metal, but nothing else either. For 7 precursors, its temperatures of decomposition were a mean 219 K from the published ones (42% of the absolute temperature; +162 K with its sign), or 120 K (23%; +40 K) if their carbon can become graphite, against 85 K for guessing their median. Many of the published ones are only upper bounds, and one is disputed. On the old cases, which are no test of the changes, it grew the metal in 19 of the 24 that did (RPBE in 4, and rev-vdW-DF2 in 2 if every adsorbate crowds every other), and wrongly in 3 of the 11 that didn't. It was off by 78 K (16%; +58 K) in 18 lowest reported temperatures of growth, against 47 K for guessing, and by 267 K (50%; +255 K) in 8 of decomposition, or 126 K (24%; +37 K) with graphite, against 86 K. Temperatures outside 50 to 650 °C count as those ends, and without graphite 9 of the 15 precursors didn't decompose below 650 °C. Most of the processes that grew the metal burn the ligands of Ru, Rh or Ir, and none confirms the model's growth from a chloride, or of a silicide or an aluminide. The model also missed our pass mark on published processes for Co, Cu, Ni, Pt, W and four nitrides, with no silicide or aluminide among them. They were listed beforehand, but the model was then changed after runs on closely related cycles, and a few weren't calculated. In rev-vdW-DF2 it grew the metal in 13 of 15 that did (7 if every adsorbate crowds every other, and 4 in RPBE), though two of those were only a Cu precursor's own decomposition. The count stayed at 13 until more of nitrogen's steps were added, which made it 14, but that came after these results had been seen, so the gain is no test. It grew the metal in just 2 of 12 more that had been set aside as poorer tests. It grew a conducting nitride in 2 of 10 that did, and only from 450 °C. Of 28 that gave an oxide, another nitride or nothing, it wrongly grew the conductor in 11 (4 with that crowding), and nothing in 14. With O₂ or O₃ as the only co-reactant, all 12 processes of Co, Cu, Ni and W really gave oxides, but it gave the metal in 7. It was off by a mean 122 K (23% of the absolute temperature; +89 K with its sign) in 11 lowest reported temperatures of growth, most of all on the nitrides, against 79 K for guessing their median. In 11 temperatures of decomposition, many only bounds and none on Cu or Ni, it was off by 264 K (51%; +264 K), or 135 K (26%; +84 K) with graphite, against 66 K. Those figures count as 650 °C the 2 that didn't grow below that, and the 7 that didn't decompose (1 with graphite)."], "members": [{"member": "Ir(C2H4)2(acac)", "note": "With shared crowding, 25 K. The precursor's own deposition leaves 0 K of rev-vdW-DF2's window if its carbon can also become graphite with no barrier. At 300 °C rev-vdW-DF2 favours solid C after Ir(C2H4)2(acac), by 1.06 eV an atom; and IrO2 after N2O, by 0.21 eV an atom. The model keeps such atoms on top, for another dose to remove, so a real film may be less pure, or that solid. Its outcome depends on steps whose tops weren't found. The precursor's carbon has no sink in the model's main runs, so any that stays shuts the face, and limits the growth by assumption. A lack of deposition by the precursor alone, or a window's upper end, is therefore no sign that it's stable. In the other limit, if its carbon can also become graphite with no barrier, which may be too easy, the precursor alone first goes on depositing at 150 °C in rev-vdW-DF2. Only bare C atoms and chains become graphite, so any other fragments can jam the face, and delay that by over 100 K. IrO3 leaves as fast as its vapour pressure in the model allows at 325 to 400 °C in rev-vdW-DF2; 500 to 625 °C in r²SCAN+rVV10; 325 to 475 °C in optB88-vdW. That rate is an upper bound, and the pressure can be several powers of ten off, so any etching, onset or end of growth there is unsure. Up to 400 °C the film is etched as IrO3 in only some functionals (400 °C in rev-vdW-DF2; 350 to 400 °C in RPBE), so that may be their error. At 350 °C that gas's vapour pressure is about 1e-5 Pa in rev-vdW-DF2, 1e-10 Pa in r²SCAN+rVV10, 1e-6 Pa in optB88-vdW and 1e6 Pa in RPBE.", "RPBE": 0.0}, {"member": "Ir(C2H4)2Cp", "note": "With shared crowding, 0 K. At 350 °C rev-vdW-DF2 favours solid C after Ir(C2H4)2Cp, by 0.80 eV an atom; and IrO2 after N2O, by 0.17 eV an atom. The model keeps such atoms on top, for another dose to remove, so a real film may be less pure, or that solid. The precursor's carbon has no sink in the model's main runs, so any that stays shuts the face, and limits the growth by assumption. A lack of deposition by the precursor alone, or a window's upper end, is therefore no sign that it's stable. In the other limit, if its carbon can also become graphite with no barrier, which may be too easy, the precursor alone first goes on depositing at 400 °C in rev-vdW-DF2. Only bare C atoms and chains become graphite, so any other fragments can jam the face, and delay that by over 100 K. IrO3 leaves as fast as its vapour pressure in the model allows at 350 to 400 °C in rev-vdW-DF2; 500 to 625 °C in r²SCAN+rVV10; 350 to 475 °C in optB88-vdW. That rate is an upper bound, and the pressure can be several powers of ten off, so any etching, onset or end of growth there is unsure. Up to 400 °C the film is etched as IrO3 in only some functionals (400 °C in rev-vdW-DF2; 350 to 400 °C in RPBE), so that may be their error. At 350 °C that gas's vapour pressure is about 1e-5 Pa in rev-vdW-DF2, 1e-10 Pa in r²SCAN+rVV10, 1e-6 Pa in optB88-vdW and 1e6 Pa in RPBE.", "optB88-vdW": 100.0, "RPBE": 0.0}, {"member": "Ir(CH2CHCH2)(CO)3", "note": "With shared crowding, 0 K. The precursor's own deposition leaves 0 K of rev-vdW-DF2's window if its carbon can also become graphite with no barrier. At 250 °C rev-vdW-DF2 favours solid C after Ir(CH2CHCH2)(CO)3, by 1.20 eV an atom; and IrO2 after N2O, by 0.14 eV an atom. The model keeps such atoms on top, for another dose to remove, so a real film may be less pure, or that solid. The precursor's carbon has no sink in the model's main runs, so any that stays shuts the face, and limits the growth by assumption. A lack of deposition by the precursor alone, or a window's upper end, is therefore no sign that it's stable. In the other limit, if its carbon can also become graphite with no barrier, which may be too easy, the precursor alone first goes on depositing at 75 °C in rev-vdW-DF2. Only bare C atoms and chains become graphite, so any other fragments can jam the face, and delay that by over 100 K. IrO3 leaves as fast as its vapour pressure in the model allows at 325 to 400 °C in rev-vdW-DF2; 500 to 625 °C in r²SCAN+rVV10; 325 to 475 °C in optB88-vdW. That rate is an upper bound, and the pressure can be several powers of ten off, so any etching, onset or end of growth there is unsure. Only thresholds tell the two apart, so it may still rise in step with the dose. At 100 °C in RPBE the cycles don't settle, but swing, and their mean is given. Such swings need the model's uniform layer, and may not be real.", "RPBE": 0.0}, {"member": "Ir(CH2CHCH2)3", "note": "With shared crowding, 50 K. The precursor's own deposition leaves 0 K of rev-vdW-DF2's window if its carbon can also become graphite with no barrier. At 300 °C rev-vdW-DF2 favours solid C after Ir(CH2CHCH2)3, by 1.13 eV an atom; and IrO2 after N2O, by 0.21 eV an atom. The model keeps such atoms on top, for another dose to remove, so a real film may be less pure, or that solid. As the precursor lands, a ligand already lets go of much of its hold on the metal, so its binding includes that, and its first barriers aren't those of the whole molecule. Whether a search finds such a form is partly chance, and can make similar precursors' binding differ by over 2 eV. The precursor's carbon has no sink in the model's main runs, so any that stays shuts the face, and limits the growth by assumption. A lack of deposition by the precursor alone, or a window's upper end, is therefore no sign that it's stable. In the other limit, if its carbon can also become graphite with no barrier, which may be too easy, the precursor alone first goes on depositing at 200 °C in rev-vdW-DF2. Only bare C atoms and chains become graphite, so any other fragments can jam the face, and delay that by over 100 K. IrO3 leaves as fast as its vapour pressure in the model allows at 325 to 400 °C in rev-vdW-DF2; 500 to 625 °C in r²SCAN+rVV10; 325 to 475 °C in optB88-vdW. That rate is an upper bound, and the pressure can be several powers of ten off, so any etching, onset or end of growth there is unsure. Up to 400 °C the film is etched as IrO3 in only some functionals (400 °C in rev-vdW-DF2; 350 to 400 °C in RPBE), so that may be their error. At 350 °C that gas's vapour pressure is about 1e-5 Pa in rev-vdW-DF2, 1e-10 Pa in r²SCAN+rVV10, 1e-6 Pa in optB88-vdW and 1e6 Pa in RPBE.", "optB88-vdW": 175.0, "RPBE": 0.0}, {"member": "Ir(CH2CHCHCH2)Cp", "note": "With shared crowding, 0 K. At 350 °C rev-vdW-DF2 favours solid C after Ir(CH2CHCHCH2)Cp, by 1.20 eV an atom; and IrO2 after N2O, by 0.17 eV an atom. The model keeps such atoms on top, for another dose to remove, so a real film may be less pure, or that solid. The precursor's carbon has no sink in the model's main runs, so any that stays shuts the face, and limits the growth by assumption. A lack of deposition by the precursor alone, or a window's upper end, is therefore no sign that it's stable. In the other limit, if its carbon can also become graphite with no barrier, which may be too easy, the precursor alone first goes on depositing at 475 °C in rev-vdW-DF2. Only bare C atoms and chains become graphite, so any other fragments can jam the face, and delay that by over 100 K. IrO3 leaves as fast as its vapour pressure in the model allows at 325 to 400 °C in rev-vdW-DF2; 500 to 625 °C in r²SCAN+rVV10; 325 to 475 °C in optB88-vdW. That rate is an upper bound, and the pressure can be several powers of ten off, so any etching, onset or end of growth there is unsure. Up to 400 °C the film is etched as IrO3 in only some functionals (400 °C in rev-vdW-DF2; 350 to 400 °C in RPBE), so that may be their error. At 350 °C that gas's vapour pressure is about 1e-5 Pa in rev-vdW-DF2, 1e-10 Pa in r²SCAN+rVV10, 1e-6 Pa in optB88-vdW and 1e6 Pa in RPBE.", "rev-vdW-DF2": 100.0, "r²SCAN+rVV10": 100.0, "RPBE": 0.0}, {"member": "Ir(EtCp)(CO)2", "note": "With shared crowding, 0 K. The precursor's own deposition leaves 0 K of rev-vdW-DF2's window if its carbon can also become graphite with no barrier. At 375 °C rev-vdW-DF2 favours solid C after Ir(EtCp)(CO)2, by 1.01 eV an atom; and IrO2 after N2O, by 0.14 eV an atom. The model keeps such atoms on top, for another dose to remove, so a real film may be less pure, or that solid. At 575 °C in rev-vdW-DF2; 600 to 650 °C in r²SCAN+rVV10 the deposit rises in step with the precursor's dose, though the precursor alone deposits almost nothing. That run has only the shared steps, and may crowd the precursor's own O, N or Si differently, so either result may be false. As the precursor lands, a ligand already lets go of much of its hold on the metal, so its binding includes that, and its first barriers aren't those of the whole molecule. Whether a search finds such a form is partly chance, and can make similar precursors' binding differ by over 2 eV. The precursor's carbon has no sink in the model's main runs, so any that stays shuts the face, and limits the growth by assumption. A lack of deposition by the precursor alone, or a window's upper end, is therefore no sign that it's stable. In the other limit, if its carbon can also become graphite with no barrier, which may be too easy, the precursor alone first goes on depositing at 225 °C in rev-vdW-DF2. Only bare C atoms and chains become graphite, so any other fragments can jam the face, and delay that by over 100 K. IrO3 leaves as fast as its vapour pressure in the model allows at 350 to 400 °C in rev-vdW-DF2; 500 to 625 °C in r²SCAN+rVV10; 350 to 475 °C in optB88-vdW. That rate is an upper bound, and the pressure can be several powers of ten off, so any etching, onset or end of growth there is unsure. Growth counts as self-limited at 400 to 450 °C in rev-vdW-DF2, but may not be saturated, since at up to 100 K less the deposit rises steeply with a longer dose.", "optB88-vdW": 0.0, "RPBE": 0.0}, {"member": "Ir(EtCp)(chd)", "note": "With shared crowding, 0 K. The precursor's own deposition leaves 25 K of rev-vdW-DF2's window if its carbon can also become graphite with no barrier. At 350 °C rev-vdW-DF2 favours solid C after Ir(EtCp)(chd), by 0.67 eV an atom; and IrO2 after N2O, by 0.17 eV an atom. The model keeps such atoms on top, for another dose to remove, so a real film may be less pure, or that solid. The precursor's carbon has no sink in the model's main runs, so any that stays shuts the face, and limits the growth by assumption. A lack of deposition by the precursor alone, or a window's upper end, is therefore no sign that it's stable. In the other limit, if its carbon can also become graphite with no barrier, which may be too easy, the precursor alone first goes on depositing at 350 °C in rev-vdW-DF2. Only bare C atoms and chains become graphite, so any other fragments can jam the face, and delay that by over 100 K. IrO3 leaves as fast as its vapour pressure in the model allows at 350 to 400 °C in rev-vdW-DF2; 500 to 625 °C in r²SCAN+rVV10; 350 to 475 °C in optB88-vdW. That rate is an upper bound, and the pressure can be several powers of ten off, so any etching, onset or end of growth there is unsure. Up to 400 °C the film is etched as IrO3 in only some functionals (400 °C in rev-vdW-DF2; 350 to 400 °C in RPBE), so that may be their error. At 350 °C that gas's vapour pressure is about 1e-5 Pa in rev-vdW-DF2, 1e-10 Pa in r²SCAN+rVV10, 1e-6 Pa in optB88-vdW and 1e6 Pa in RPBE.", "RPBE": 0.0}, {"member": "Ir(EtCp)(cod)", "note": "With shared crowding, 0 K. The precursor's own deposition leaves 0 K of rev-vdW-DF2's window if its carbon can also become graphite with no barrier. At 375 °C rev-vdW-DF2 favours solid C after Ir(EtCp)(cod), by 0.68 eV an atom; and IrO2 after N2O, by 0.14 eV an atom. The model keeps such atoms on top, for another dose to remove, so a real film may be less pure, or that solid. The precursor's carbon has no sink in the model's main runs, so any that stays shuts the face, and limits the growth by assumption. A lack of deposition by the precursor alone, or a window's upper end, is therefore no sign that it's stable. In the other limit, if its carbon can also become graphite with no barrier, which may be too easy, the precursor alone first goes on depositing at 350 °C in rev-vdW-DF2. Only bare C atoms and chains become graphite, so any other fragments can jam the face, and delay that by over 100 K. IrO3 leaves as fast as its vapour pressure in the model allows at 350 to 400 °C in rev-vdW-DF2; 500 to 625 °C in r²SCAN+rVV10; 350 to 475 °C in optB88-vdW. That rate is an upper bound, and the pressure can be several powers of ten off, so any etching, onset or end of growth there is unsure. Up to 400 °C the film is etched as IrO3 in only some functionals (400 °C in rev-vdW-DF2; 400 °C in optB88-vdW; 350 to 400 °C in RPBE), so that may be their error. At 350 °C that gas's vapour pressure is about 1e-5 Pa in rev-vdW-DF2, 1e-10 Pa in r²SCAN+rVV10, 1e-6 Pa in optB88-vdW and 1e6 Pa in RPBE.", "RPBE": 0.0}, {"member": "Ir(Me-amd)(CO)2", "note": "With shared crowding, 0 K. The precursor's own deposition leaves 0 K of rev-vdW-DF2's window if its carbon can also become graphite with no barrier. At 300 °C rev-vdW-DF2 favours solid C after Ir(Me-amd)(CO)2, by 0.98 eV an atom; and IrO2 after N2O, by 0.22 eV an atom. The model keeps such atoms on top, for another dose to remove, so a real film may be less pure, or that solid. The precursor's carbon has no sink in the model's main runs, so any that stays shuts the face, and limits the growth by assumption. A lack of deposition by the precursor alone, or a window's upper end, is therefore no sign that it's stable. In the other limit, if its carbon can also become graphite with no barrier, which may be too easy, the precursor alone first goes on depositing at 175 °C in rev-vdW-DF2. Only bare C atoms and chains become graphite, so any other fragments can jam the face, and delay that by over 100 K. IrO3 leaves as fast as its vapour pressure in the model allows at 325 to 400 °C in rev-vdW-DF2; 500 to 625 °C in r²SCAN+rVV10; 325 to 475 °C in optB88-vdW. That rate is an upper bound, and the pressure can be several powers of ten off, so any etching, onset or end of growth there is unsure. Growth counts as self-limited at 250 to 475 °C in RPBE, though it's unlimited at a lower temperature. Only thresholds tell the two apart, so it may still rise in step with the dose.", "optB88-vdW": 0.0}, {"member": "Ir(MeCp)(chd)", "note": "With shared crowding, 0 K. At 350 °C rev-vdW-DF2 favours solid C after Ir(MeCp)(chd), by 0.67 eV an atom; and IrO2 after N2O, by 0.17 eV an atom. The model keeps such atoms on top, for another dose to remove, so a real film may be less pure, or that solid. The precursor's carbon has no sink in the model's main runs, so any that stays shuts the face, and limits the growth by assumption. A lack of deposition by the precursor alone, or a window's upper end, is therefore no sign that it's stable. In the other limit, if its carbon can also become graphite with no barrier, which may be too easy, the precursor alone first goes on depositing at 425 °C in rev-vdW-DF2. Only bare C atoms and chains become graphite, so any other fragments can jam the face, and delay that by over 100 K. IrO3 leaves as fast as its vapour pressure in the model allows at 325 to 400 °C in rev-vdW-DF2; 500 to 625 °C in r²SCAN+rVV10; 325 to 475 °C in optB88-vdW. That rate is an upper bound, and the pressure can be several powers of ten off, so any etching, onset or end of growth there is unsure. Up to 400 °C the film is etched as IrO3 in only some functionals (400 °C in rev-vdW-DF2; 350 to 400 °C in RPBE), so that may be their error. At 350 °C that gas's vapour pressure is about 1e-5 Pa in rev-vdW-DF2, 1e-10 Pa in r²SCAN+rVV10, 1e-6 Pa in optB88-vdW and 1e6 Pa in RPBE.", "rev-vdW-DF2": 100.0, "r²SCAN+rVV10": 100.0, "optB88-vdW": 150.0, "RPBE": 0.0}, {"member": "Ir(MeCp)(cod)", "note": "With shared crowding, 0 K. At 350 °C rev-vdW-DF2 favours solid C after Ir(MeCp)(cod), by 0.85 eV an atom; and IrO2 after N2O, by 0.17 eV an atom. The model keeps such atoms on top, for another dose to remove, so a real film may be less pure, or that solid. The precursor's carbon has no sink in the model's main runs, so any that stays shuts the face, and limits the growth by assumption. A lack of deposition by the precursor alone, or a window's upper end, is therefore no sign that it's stable. In the other limit, if its carbon can also become graphite with no barrier, which may be too easy, the precursor alone first goes on depositing at 400 °C in rev-vdW-DF2. Only bare C atoms and chains become graphite, so any other fragments can jam the face, and delay that by over 100 K. IrO3 leaves as fast as its vapour pressure in the model allows at 350 to 400 °C in rev-vdW-DF2; 500 to 625 °C in r²SCAN+rVV10; 350 to 475 °C in optB88-vdW. That rate is an upper bound, and the pressure can be several powers of ten off, so any etching, onset or end of growth there is unsure. Up to 400 °C the film is etched as IrO3 in only some functionals (400 °C in rev-vdW-DF2; 400 °C in optB88-vdW; 350 to 400 °C in RPBE), so that may be their error. At 350 °C that gas's vapour pressure is about 1e-5 Pa in rev-vdW-DF2, 1e-10 Pa in r²SCAN+rVV10, 1e-6 Pa in optB88-vdW and 1e6 Pa in RPBE.", "RPBE": 0.0}, {"member": "Ir(acac)(CO)2", "note": "With shared crowding, 0 K. The precursor's own deposition leaves 0 K of rev-vdW-DF2's window if its carbon can also become graphite with no barrier. At 275 °C rev-vdW-DF2 favours solid C after Ir(acac)(CO)2, by 1.08 eV an atom; and IrO2 after N2O, by 0.19 eV an atom. The model keeps such atoms on top, for another dose to remove, so a real film may be less pure, or that solid. The precursor's carbon has no sink in the model's main runs, so any that stays shuts the face, and limits the growth by assumption. A lack of deposition by the precursor alone, or a window's upper end, is therefore no sign that it's stable. In the other limit, if its carbon can also become graphite with no barrier, which may be too easy, the precursor alone first goes on depositing at 175 °C in rev-vdW-DF2. Only bare C atoms and chains become graphite, so any other fragments can jam the face, and delay that by over 100 K. IrO3 leaves as fast as its vapour pressure in the model allows at 325 to 400 °C in rev-vdW-DF2; 500 to 625 °C in r²SCAN+rVV10; 325 to 475 °C in optB88-vdW. That rate is an upper bound, and the pressure can be several powers of ten off, so any etching, onset or end of growth there is unsure. Up to 400 °C the film is etched as IrO3 in only some functionals (400 °C in RPBE), so that may be their error. At 400 °C that gas's vapour pressure is about 1e-4 Pa in rev-vdW-DF2, 1e-9 Pa in r²SCAN+rVV10, 1e-5 Pa in optB88-vdW and 1e7 Pa in RPBE.", "optB88-vdW": 100.0}, {"member": "Ir(acac)3", "note": "With shared crowding, 0 K. The precursor's own deposition leaves 0 K of rev-vdW-DF2's window if its carbon can also become graphite with no barrier. At 300 °C rev-vdW-DF2 favours solid C after Ir(acac)3, by 0.82 eV an atom; and IrO2 after N2O, by 0.21 eV an atom. The model keeps such atoms on top, for another dose to remove, so a real film may be less pure, or that solid. The precursor's carbon has no sink in the model's main runs, so any that stays shuts the face, and limits the growth by assumption. A lack of deposition by the precursor alone, or a window's upper end, is therefore no sign that it's stable. In the other limit, if its carbon can also become graphite with no barrier, which may be too easy, the precursor alone first goes on depositing at 225 °C in rev-vdW-DF2. Only bare C atoms and chains become graphite, so any other fragments can jam the face, and delay that by over 100 K. IrO3 leaves as fast as its vapour pressure in the model allows at 325 to 400 °C in rev-vdW-DF2; 500 to 625 °C in r²SCAN+rVV10; 325 to 475 °C in optB88-vdW. That rate is an upper bound, and the pressure can be several powers of ten off, so any etching, onset or end of growth there is unsure. Up to 400 °C the film is etched as IrO3 in only some functionals (375 to 400 °C in rev-vdW-DF2; 400 °C in optB88-vdW; 350 to 400 °C in RPBE), so that may be their error. At 350 °C that gas's vapour pressure is about 1e-5 Pa in rev-vdW-DF2, 1e-10 Pa in r²SCAN+rVV10, 1e-6 Pa in optB88-vdW and 1e6 Pa in RPBE.", "optB88-vdW": 150.0, "RPBE": 0.0}, {"member": "Ir(cod)Cp", "note": "The precursor's carbon has no sink in the model's main runs, so any that stays shuts the face, and limits the growth by assumption. A lack of deposition by the precursor alone, or a window's upper end, is therefore no sign that it's stable. In the other limit, if its carbon can also become graphite with no barrier, which may be too easy, the precursor alone first goes on depositing at 450 °C in rev-vdW-DF2. Only bare C atoms and chains become graphite, so any other fragments can jam the face, and delay that by over 100 K. IrO3 leaves as fast as its vapour pressure in the model allows at 325 to 400 °C in rev-vdW-DF2; 500 to 625 °C in r²SCAN+rVV10; 350 to 475 °C in optB88-vdW. That rate is an upper bound, and the pressure can be several powers of ten off, so any etching, onset or end of growth there is unsure. At 400 °C in rev-vdW-DF2; 400 °C in optB88-vdW the cycles don't settle, but swing, and their mean is given. Such swings need the model's uniform layer, and may not be real. Up to 400 °C the film is etched as IrO3 in only some functionals (350 to 400 °C in rev-vdW-DF2; 375 to 400 °C in optB88-vdW; 350 to 400 °C in RPBE), so that may be their error. At 350 °C that gas's vapour pressure is about 1e-5 Pa in rev-vdW-DF2, 1e-10 Pa in r²SCAN+rVV10, 1e-6 Pa in optB88-vdW and 1e6 Pa in RPBE.", "rev-vdW-DF2": 0.0, "r²SCAN+rVV10": 0.0, "optB88-vdW": 0.0, "RPBE": 0.0}, {"member": "Ir(hfac)(CO)2", "note": "With shared crowding, 25 K. At 325 °C rev-vdW-DF2 favours solid C after Ir(hfac)(CO)2, by 1.12 eV an atom; and IrO2 after N2O, by 0.20 eV an atom. The model keeps such atoms on top, for another dose to remove, so a real film may be less pure, or that solid. The precursor's carbon has no sink in the model's main runs, so any that stays shuts the face, and limits the growth by assumption. A lack of deposition by the precursor alone, or a window's upper end, is therefore no sign that it's stable. In the other limit, if its carbon can also become graphite with no barrier, which may be too easy, the precursor alone still stops up to 650 °C in rev-vdW-DF2. Other residues, or fragments that don't reach bare C, can still shut the face, so that is no sign of stability either. IrO3 leaves as fast as its vapour pressure in the model allows at 325 to 400 °C in rev-vdW-DF2; 500 to 625 °C in r²SCAN+rVV10; 325 to 475 °C in optB88-vdW. That rate is an upper bound, and the pressure can be several powers of ten off, so any etching, onset or end of growth there is unsure. Up to 400 °C the film is etched as IrO3 in only some functionals (350 to 400 °C in RPBE), so that may be their error. At 350 °C that gas's vapour pressure is about 1e-5 Pa in rev-vdW-DF2, 1e-10 Pa in r²SCAN+rVV10, 1e-6 Pa in optB88-vdW and 1e6 Pa in RPBE.", "rev-vdW-DF2": 175.0, "r²SCAN+rVV10": 175.0, "optB88-vdW": 175.0, "RPBE": 0.0}, {"member": "IrCl(CO)3", "note": "With shared crowding, 0 K. The precursor's carbon has no sink in the model's main runs, so any that stays shuts the face, and limits the growth by assumption. A lack of deposition by the precursor alone, or a window's upper end, is therefore no sign that it's stable. In the other limit, if its carbon can also become graphite with no barrier, which may be too easy, the precursor alone first goes on depositing at 200 °C in rev-vdW-DF2. Only bare C atoms and chains become graphite, so any other fragments can jam the face, and delay that by over 100 K. IrCl3 (which is assumed to be as volatile as IrI3) or IrO3 leaves as fast as its vapour pressure in the model allows at 325 to 475 and 525 to 600 °C in rev-vdW-DF2; 500 to 650 °C in r²SCAN+rVV10; 325 to 650 °C in optB88-vdW. That rate is an upper bound, and the pressure can be several powers of ten off, so any etching, onset or end of growth there is unsure. At 175 to 250 °C in rev-vdW-DF2; 225 to 275 °C in r²SCAN+rVV10; 175 to 225 °C in optB88-vdW the face grows under a layer of IrCl3*, whose volatility is assumed and whose size is rough, so that growth may be false.", "RPBE": 0.0}, {"member": "IrCp(CO)2", "note": "With shared crowding, 0 K. At 375 °C rev-vdW-DF2 favours solid C after IrCp(CO)2, by 1.12 eV an atom; and IrO2 after N2O, by 0.14 eV an atom. The model keeps such atoms on top, for another dose to remove, so a real film may be less pure, or that solid. As the precursor lands, a ligand already lets go of much of its hold on the metal, so its binding includes that, and its first barriers aren't those of the whole molecule. Whether a search finds such a form is partly chance, and can make similar precursors' binding differ by over 2 eV. The precursor's carbon has no sink in the model's main runs, so any that stays shuts the face, and limits the growth by assumption. A lack of deposition by the precursor alone, or a window's upper end, is therefore no sign that it's stable. In the other limit, if its carbon can also become graphite with no barrier, which may be too easy, the precursor alone first goes on depositing at 450 °C in rev-vdW-DF2. Only bare C atoms and chains become graphite, so any other fragments can jam the face, and delay that by over 100 K. IrO3 leaves as fast as its vapour pressure in the model allows at 350 to 400 °C in rev-vdW-DF2; 500 to 625 °C in r²SCAN+rVV10; 350 to 475 °C in optB88-vdW. That rate is an upper bound, and the pressure can be several powers of ten off, so any etching, onset or end of growth there is unsure.", "rev-vdW-DF2": 100.0, "optB88-vdW": 100.0}, {"member": "IrH(CO)4", "note": "With shared crowding, 0 K. At 75 °C rev-vdW-DF2 favours solid IrO2 after N2O, by 0.06 eV an atom. The model keeps such atoms on top, for another dose to remove, so a real film may be less pure, or that solid. The precursor's carbon has no sink in the model's main runs, so any that stays shuts the face, and limits the growth by assumption. A lack of deposition by the precursor alone, or a window's upper end, is therefore no sign that it's stable. In the other limit, if its carbon can also become graphite with no barrier, which may be too easy, the precursor alone first goes on depositing at 75 °C in rev-vdW-DF2. Only bare C atoms and chains become graphite, so any other fragments can jam the face, and delay that by over 100 K. IrO3 leaves as fast as its vapour pressure in the model allows at 325 to 400 °C in rev-vdW-DF2; 500 to 625 °C in r²SCAN+rVV10; 325 to 475 °C in optB88-vdW. That rate is an upper bound, and the pressure can be several powers of ten off, so any etching, onset or end of growth there is unsure.", "RPBE": 0.0}, {"member": "IrH(PF3)4", "note": "With shared crowding, 0 K. At 200 °C rev-vdW-DF2 favours solid IrO2 after N2O, by 0.18 eV an atom. The model keeps such atoms on top, for another dose to remove, so a real film may be less pure, or that solid. IrO3 leaves as fast as its vapour pressure in the model allows at 325 to 400 °C in rev-vdW-DF2; 500 to 625 °C in r²SCAN+rVV10; 325 to 475 °C in optB88-vdW. That rate is an upper bound, and the pressure can be several powers of ten off, so any etching, onset or end of growth there is unsure. Up to 400 °C the film is etched as IrO3 in only some functionals (400 °C in rev-vdW-DF2; 350 to 400 °C in RPBE), so that may be their error. At 350 °C that gas's vapour pressure is about 1e-5 Pa in rev-vdW-DF2, 1e-10 Pa in r²SCAN+rVV10, 1e-6 Pa in optB88-vdW and 1e6 Pa in RPBE.", "rev-vdW-DF2": 325.0, "r²SCAN+rVV10": 250.0, "optB88-vdW": 350.0, "RPBE": 0.0}]}]}